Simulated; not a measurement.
{"series": "Thermal ALD on Mo(110) with chd", "what_changes": "the metal's precursor", "about": "These values are gathered from the members' own records, and the series may have further members that aren't given here. A pair of members is compared in the methods that have both. The methods disagree on it if two put it in opposite orders, each by more than any stated margin, and it's otherwise too close to tell if one is within that margin. Signs are counted likewise. A percentage is null where the mean size is within the margin. Agreement between methods doesn't show that they're right.", "quantities": [{"quantity": "the lowest temperature at which the film grows, limited or not, in K", "methods_and_checks": ["Our own mean-field simulations of thermal ALD on one face of the film, every 25 °C from 50 to 650 °C, with rate constants from plane-wave DFT: rev-vdW-DF2's structures and vibrations, and each functional's single points. Doses are 10 Pa of the precursor for 2 s and 100 Pa of each co-reactant for 10 s. optB88-vdW is close kin to rev-vdW-DF2, and RPBE has no dispersion, which can give a molecule a false barrier to landing. The model has only the film's own surface and buries free carbon only where a quantity says so, so it can miss the decomposition that ends a real window. It assumes that by-products never return, so that an uphill cycle can run, that a dose of Si or B limits itself, and that just one layer of a compound film can react in a cycle, and mixes freely. It also assumes that H and a co-reactant's own species don't crowd the precursor's, though in DFT's layers they do. Many windows rest on that, so a note gives rev-vdW-DF2's value with shared crowding where it differs. Each cycle has its own list of steps, whose choice can change a carbon-bearing precursor's growth hundreds of times, and decide whether there is any. A full layer can jam, since a step's products need their whole size in it, which can give a false lack of growth. Growth can be very sensitive to those sizes: making one residue 7% smaller cut one cycle's a hundredfold, and giving fragments that differ only in H their own sizes, in place of one, moved some onsets by over 200 K, in several functionals alike. Growth counts as the film's where it's near its composition, the precursor doesn't go on depositing with its residues, and no one foreign solid stays favoured, with over one atom a nm² of its foreign elements on the face, through all the doses (in unlimited growth, the precursor's) of the last cycle, or of most of the last ones where they swing. One usually is after some dose, so a real film may be impure. Growth doesn't count as self-limited where a longer dose of the precursor, or of a co-reactant with Al or Zn, was found to raise the deposit steeply, to several layers. All four functionals put every checked deposition from a halide, a carbonyl or RuO4 too far uphill, by about half of its enthalpy's mean size, so a lack of growth, or etching, may be false even where they agree. This model missed our pass mark against published processes (70% of each outcome right, and temperatures within 50 K, better than guessing their median and 75% in order). So did an earlier version, whose cases guided its changes. It ran at its own doses, on flat faces, and is fitted to no case, but wasn't built blind to any. Growth counted, self-limited or not, at any temperature that the paper tried, unless one foreign solid stayed favoured. The figures are rev-vdW-DF2's. Its new cases are too few for a pass. Of 6 processes that grew the metal, it grew it in 3, but all of those are just old cases with one more dose. In 6 that grew an oxide or a nitride, it grew no metal, but nothing else either. For 7 precursors, its temperatures of decomposition were a mean 219 K from the published ones (42% of the absolute temperature; +162 K with its sign), or 120 K (23%; +40 K) if their carbon can become graphite, against 85 K for guessing their median. Many of the published ones are only upper bounds, and one is disputed. On the old cases, which are no test of the changes, it grew the metal in 19 of the 24 that did (RPBE in 4, and rev-vdW-DF2 in 2 if every adsorbate crowds every other), and wrongly in 3 of the 11 that didn't. It was off by 78 K (16%; +58 K) in 18 lowest reported temperatures of growth, against 47 K for guessing, and by 267 K (50%; +255 K) in 8 of decomposition, or 126 K (24%; +37 K) with graphite, against 86 K. Temperatures outside 50 to 650 °C count as those ends, and without graphite 9 of the 15 precursors didn't decompose below 650 °C. Most of the processes that grew the metal burn the ligands of Ru, Rh or Ir, and none confirms the model's growth from a chloride, or of a silicide or an aluminide. The model also missed our pass mark on published processes for Co, Cu, Ni, Pt, W and four nitrides, with no silicide or aluminide among them. They were listed beforehand, but the model was then changed after runs on closely related cycles, and a few weren't calculated. In rev-vdW-DF2 it grew the metal in 13 of 15 that did (7 if every adsorbate crowds every other, and 4 in RPBE), though two of those were only a Cu precursor's own decomposition. The count stayed at 13 until more of nitrogen's steps were added, which made it 14, but that came after these results had been seen, so the gain is no test. It grew the metal in just 2 of 12 more that had been set aside as poorer tests. It grew a conducting nitride in 2 of 10 that did, and only from 450 °C. Of 28 that gave an oxide, another nitride or nothing, it wrongly grew the conductor in 11 (4 with that crowding), and nothing in 14. With O₂ or O₃ as the only co-reactant, all 12 processes of Co, Cu, Ni and W really gave oxides, but it gave the metal in 7. It was off by a mean 122 K (23% of the absolute temperature; +89 K with its sign) in 11 lowest reported temperatures of growth, most of all on the nitrides, against 79 K for guessing their median. In 11 temperatures of decomposition, many only bounds and none on Cu or Ni, it was off by 264 K (51%; +264 K), or 135 K (26%; +84 K) with graphite, against 66 K. Those figures count as 650 °C the 2 that didn't grow below that, and the 7 that didn't decompose (1 with graphite)."], "members": [{"member": "Mo((CH3)3CN)2(N(CH3)2)2", "note": "None up to 923 K in rev-vdW-DF2, r²SCAN+rVV10, optB88-vdW and RPBE. The precursor's carbon has no sink in the model's main runs, so any that stays shuts the face, and limits the growth by assumption. A lack of deposition by the precursor alone, or a window's upper end, is therefore no sign that it's stable. In the other limit, if its carbon can also become graphite with no barrier, which may be too easy, the precursor alone first goes on depositing at 550 °C in rev-vdW-DF2. Only bare C atoms and chains become graphite, so any other fragments can jam the face, and delay that by over 100 K."}, {"member": "Mo((CH3)3CN)2Cl2", "note": "None up to 923 K in rev-vdW-DF2, r²SCAN+rVV10, optB88-vdW and RPBE. The precursor's carbon has no sink in the model's main runs, so any that stays shuts the face, and limits the growth by assumption. A lack of deposition by the precursor alone, or a window's upper end, is therefore no sign that it's stable. In the other limit, if its carbon can also become graphite with no barrier, which may be too easy, the precursor alone first goes on depositing at 625 °C in rev-vdW-DF2. Only bare C atoms and chains become graphite, so any other fragments can jam the face, and delay that by over 100 K."}, {"member": "Mo(C6H6)(CO)3", "note": "None up to 923 K in rev-vdW-DF2, r²SCAN+rVV10, optB88-vdW and RPBE. In optB88-vdW it may lie at a temperature above 673 K whose equations couldn't be integrated. How much of it would form wasn't calculated. The precursor's carbon has no sink in the model's main runs, so any that stays shuts the face, and limits the growth by assumption. A lack of deposition by the precursor alone, or a window's upper end, is therefore no sign that it's stable. In the other limit, if its carbon can also become graphite with no barrier, which may be too easy, the precursor alone first goes on depositing at 225 °C in rev-vdW-DF2. Only bare C atoms and chains become graphite, so any other fragments can jam the face, and delay that by over 100 K. Growth counts as self-limited at 425 to 450 °C in optB88-vdW; 175 to 325 and 425 °C in RPBE, though it's unlimited at a lower temperature. Only thresholds tell the two apart, so it may still rise in step with the dose."}, {"member": "Mo(C6H6)2", "note": "None up to 923 K in rev-vdW-DF2, r²SCAN+rVV10, optB88-vdW and RPBE. How much of it would form wasn't calculated. The precursor's carbon has no sink in the model's main runs, so any that stays shuts the face, and limits the growth by assumption. A lack of deposition by the precursor alone, or a window's upper end, is therefore no sign that it's stable. In the other limit, if its carbon can also become graphite with no barrier, which may be too easy, the precursor alone first goes on depositing at 150 °C in rev-vdW-DF2. Only bare C atoms and chains become graphite, so any other fragments can jam the face, and delay that by over 100 K. Growth counts as self-limited at 100 to 175 °C in r²SCAN+rVV10; 150 to 200 °C in RPBE, though it's unlimited at a lower temperature. Only thresholds tell the two apart, so it may still rise in step with the dose. "}, {"member": "Mo(CH2CHCH2)4", "note": "None up to 923 K in rev-vdW-DF2, r²SCAN+rVV10, optB88-vdW and RPBE. As the precursor lands, a ligand already lets go of much of its hold on the metal, so its binding includes that, and its first barriers aren't those of the whole molecule. Whether a search finds such a form is partly chance, and can make similar precursors' binding differ by over 2 eV. The precursor's carbon has no sink in the model's main runs, so any that stays shuts the face, and limits the growth by assumption. A lack of deposition by the precursor alone, or a window's upper end, is therefore no sign that it's stable. In the other limit, if its carbon can also become graphite with no barrier, which may be too easy, the precursor alone first goes on depositing at 225 °C in rev-vdW-DF2. Only bare C atoms and chains become graphite, so any other fragments can jam the face, and delay that by over 100 K. In r²SCAN+rVV10 the equations couldn't be integrated at some temperatures up to 400 °C, which count as giving no growth."}, {"member": "Mo(CH2CHCH2)Cp(CO)2", "note": "None up to 923 K in rev-vdW-DF2, r²SCAN+rVV10, optB88-vdW and RPBE. As the precursor lands, a ligand already lets go of much of its hold on the metal, so its binding includes that, and its first barriers aren't those of the whole molecule. Whether a search finds such a form is partly chance, and can make similar precursors' binding differ by over 2 eV. The precursor's carbon has no sink in the model's main runs, so any that stays shuts the face, and limits the growth by assumption. A lack of deposition by the precursor alone, or a window's upper end, is therefore no sign that it's stable. In the other limit, if its carbon can also become graphite with no barrier, which may be too easy, the precursor alone first goes on depositing at 525 °C in rev-vdW-DF2. Only bare C atoms and chains become graphite, so any other fragments can jam the face, and delay that by over 100 K."}, {"member": "Mo(CH2CHCHCH2)3", "note": "None up to 923 K in rev-vdW-DF2, r²SCAN+rVV10, optB88-vdW and RPBE. As the precursor lands, a ligand already lets go of much of its hold on the metal, so its binding includes that, and its first barriers aren't those of the whole molecule. Whether a search finds such a form is partly chance, and can make similar precursors' binding differ by over 2 eV. The precursor's carbon has no sink in the model's main runs, so any that stays shuts the face, and limits the growth by assumption. A lack of deposition by the precursor alone, or a window's upper end, is therefore no sign that it's stable. In the other limit, if its carbon can also become graphite with no barrier, which may be too easy, the precursor alone first goes on depositing at 125 °C in rev-vdW-DF2. Only bare C atoms and chains become graphite, so any other fragments can jam the face, and delay that by over 100 K."}, {"member": "Mo(CO)6", "note": "None up to 923 K in rev-vdW-DF2, r²SCAN+rVV10, optB88-vdW and RPBE. How much of it would form wasn't calculated. The precursor's carbon has no sink in the model's main runs, so any that stays shuts the face, and limits the growth by assumption. A lack of deposition by the precursor alone, or a window's upper end, is therefore no sign that it's stable. In the other limit, if its carbon can also become graphite with no barrier, which may be too easy, the precursor alone first goes on depositing at 125 °C in rev-vdW-DF2. Only bare C atoms and chains become graphite, so any other fragments can jam the face, and delay that by over 100 K. At 300 °C in rev-vdW-DF2; 350 °C in r²SCAN+rVV10, where no growth is given, Mo starts to deposit within 200 more cycles, though perhaps not as the pure film. A functional was run so long at one temperature at most, so growth may start late at others too."}, {"member": "Mo(N(CH3)2)4", "note": "None up to 923 K in rev-vdW-DF2, r²SCAN+rVV10, optB88-vdW and RPBE. The precursor's carbon has no sink in the model's main runs, so any that stays shuts the face, and limits the growth by assumption. A lack of deposition by the precursor alone, or a window's upper end, is therefore no sign that it's stable. In the other limit, if its carbon can also become graphite with no barrier, which may be too easy, the precursor alone first goes on depositing at 525 °C in rev-vdW-DF2. Only bare C atoms and chains become graphite, so any other fragments can jam the face, and delay that by over 100 K."}, {"member": "Mo(PF3)6", "note": "None up to 923 K in rev-vdW-DF2, r²SCAN+rVV10, optB88-vdW and RPBE."}, {"member": "Mo(PhEt)2", "note": "None up to 923 K in rev-vdW-DF2, r²SCAN+rVV10, optB88-vdW and RPBE. The precursor's carbon has no sink in the model's main runs, so any that stays shuts the face, and limits the growth by assumption. A lack of deposition by the precursor alone, or a window's upper end, is therefore no sign that it's stable. In the other limit, if its carbon can also become graphite with no barrier, which may be too easy, the precursor alone first goes on depositing at 200 °C in rev-vdW-DF2. Only bare C atoms and chains become graphite, so any other fragments can jam the face, and delay that by over 100 K."}, {"member": "Mo(PhMe)2", "note": "None up to 923 K in rev-vdW-DF2, r²SCAN+rVV10, optB88-vdW and RPBE. The precursor's carbon has no sink in the model's main runs, so any that stays shuts the face, and limits the growth by assumption. A lack of deposition by the precursor alone, or a window's upper end, is therefore no sign that it's stable. In the other limit, if its carbon can also become graphite with no barrier, which may be too easy, the precursor alone first goes on depositing at 100 °C in rev-vdW-DF2. Only bare C atoms and chains become graphite, so any other fragments can jam the face, and delay that by over 100 K."}, {"member": "Mo(acac)3", "note": "None up to 923 K in rev-vdW-DF2, r²SCAN+rVV10, optB88-vdW and RPBE. As the precursor lands, a ligand already lets go of much of its hold on the metal, so its binding includes that, and its first barriers aren't those of the whole molecule. Whether a search finds such a form is partly chance, and can make similar precursors' binding differ by over 2 eV. The precursor's carbon has no sink in the model's main runs, so any that stays shuts the face, and limits the growth by assumption. A lack of deposition by the precursor alone, or a window's upper end, is therefore no sign that it's stable. In the other limit, if its carbon can also become graphite with no barrier, which may be too easy, the precursor alone first goes on depositing at 625 °C in rev-vdW-DF2. Only bare C atoms and chains become graphite, so any other fragments can jam the face, and delay that by over 100 K."}, {"member": "MoBr4", "note": "None up to 923 K in r²SCAN+rVV10 and RPBE. The cycles already deposit from 848 K in r²SCAN+rVV10 (solid C) and 748 K in optB88-vdW (solid MoBr2), and only the favouring of that solid keeps this from counting. How much of it would form wasn't calculated. Up to 400 °C the film is etched as MoBr3 in only some functionals (375 to 400 °C in RPBE), so that may be their error. At 375 °C that gas's vapour pressure is about 1e-4 Pa in rev-vdW-DF2, 1e-6 Pa in r²SCAN+rVV10, 1e-5 Pa in optB88-vdW and 1e7 Pa in RPBE.", "rev-vdW-DF2": 723.0, "optB88-vdW": 773.0}, {"member": "MoCl4", "note": "None up to 923 K in rev-vdW-DF2, r²SCAN+rVV10, optB88-vdW and RPBE. Up to 400 °C the film is etched as MoCl3 in only some functionals (375 to 400 °C in RPBE), so that may be their error. At 375 °C that gas's vapour pressure is about 1e-4 Pa in rev-vdW-DF2, 1e-5 Pa in r²SCAN+rVV10, 1e-5 Pa in optB88-vdW and 1e8 Pa in RPBE."}, {"member": "MoCl5", "note": "None up to 923 K in rev-vdW-DF2, r²SCAN+rVV10, optB88-vdW and RPBE. MoCl4 leaves as fast as its vapour pressure in the model allows at 50 °C in optB88-vdW. That rate is an upper bound, and the pressure can be several powers of ten off, so any etching, onset or end of growth there is unsure. Up to 400 °C the film is etched as MoCl4 in only some functionals (400 °C in RPBE), so that may be their error."}, {"member": "MoCp(CO)2(NO)", "note": "None up to 923 K in rev-vdW-DF2, r²SCAN+rVV10, optB88-vdW and RPBE. The precursor's carbon has no sink in the model's main runs, so any that stays shuts the face, and limits the growth by assumption. A lack of deposition by the precursor alone, or a window's upper end, is therefore no sign that it's stable. In the other limit, if its carbon can also become graphite with no barrier, which may be too easy, the precursor alone first goes on depositing at 575 °C in rev-vdW-DF2. Only bare C atoms and chains become graphite, so any other fragments can jam the face, and delay that by over 100 K."}, {"member": "MoCp2Cl2", "note": "None up to 923 K in rev-vdW-DF2, r²SCAN+rVV10, optB88-vdW and RPBE. As the precursor lands, a ligand already lets go of much of its hold on the metal, so its binding includes that, and its first barriers aren't those of the whole molecule. Whether a search finds such a form is partly chance, and can make similar precursors' binding differ by over 2 eV. The precursor's carbon has no sink in the model's main runs, so any that stays shuts the face, and limits the growth by assumption. A lack of deposition by the precursor alone, or a window's upper end, is therefore no sign that it's stable. In the other limit, if its carbon can also become graphite with no barrier, which may be too easy, the precursor alone first goes on depositing at 400 °C in rev-vdW-DF2. Only bare C atoms and chains become graphite, so any other fragments can jam the face, and delay that by over 100 K."}, {"member": "MoF5", "note": "None up to 923 K in rev-vdW-DF2 and RPBE. MoF4 leaves as fast as its vapour pressure in the model allows at 100 °C in rev-vdW-DF2; 175 to 225 °C in r²SCAN+rVV10; 150 to 175 °C in optB88-vdW. That rate is an upper bound, and the pressure can be several powers of ten off, so any etching, onset or end of growth there is unsure. Up to 400 °C the film is etched as MoF4 in only some functionals (400 °C in RPBE), so that may be their error.", "r²SCAN+rVV10": 448.0, "optB88-vdW": 423.0}, {"member": "MoF6", "note": "None up to 923 K in rev-vdW-DF2, r²SCAN+rVV10, optB88-vdW and RPBE."}, {"member": "MoH2(EtCp)2", "note": "None up to 923 K in rev-vdW-DF2, r²SCAN+rVV10, optB88-vdW and RPBE. The cycles already deposit from 398 K in RPBE (solid Mo2C), and only the favouring of that solid keeps this from counting. How much of it would form wasn't calculated. As the precursor lands, a ligand already lets go of much of its hold on the metal, so its binding includes that, and its first barriers aren't those of the whole molecule. Whether a search finds such a form is partly chance, and can make similar precursors' binding differ by over 2 eV. The precursor's carbon has no sink in the model's main runs, so any that stays shuts the face, and limits the growth by assumption. A lack of deposition by the precursor alone, or a window's upper end, is therefore no sign that it's stable. In the other limit, if its carbon can also become graphite with no barrier, which may be too easy, the precursor alone first goes on depositing at 200 °C in rev-vdW-DF2. Only bare C atoms and chains become graphite, so any other fragments can jam the face, and delay that by over 100 K."}, {"member": "MoH2Cp2", "note": "None up to 923 K in rev-vdW-DF2, r²SCAN+rVV10, optB88-vdW and RPBE. As the precursor lands, a ligand already lets go of much of its hold on the metal, so its binding includes that, and its first barriers aren't those of the whole molecule. Whether a search finds such a form is partly chance, and can make similar precursors' binding differ by over 2 eV. The precursor's carbon has no sink in the model's main runs, so any that stays shuts the face, and limits the growth by assumption. A lack of deposition by the precursor alone, or a window's upper end, is therefore no sign that it's stable. In the other limit, if its carbon can also become graphite with no barrier, which may be too easy, the precursor alone first goes on depositing at 75 °C in rev-vdW-DF2. Only bare C atoms and chains become graphite, so any other fragments can jam the face, and delay that by over 100 K."}, {"member": "MoHCp(CO)3", "note": "None up to 923 K in rev-vdW-DF2, r²SCAN+rVV10, optB88-vdW and RPBE. The precursor's carbon has no sink in the model's main runs, so any that stays shuts the face, and limits the growth by assumption. A lack of deposition by the precursor alone, or a window's upper end, is therefore no sign that it's stable. In the other limit, if its carbon can also become graphite with no barrier, which may be too easy, the precursor alone first goes on depositing at 250 °C in rev-vdW-DF2. Only bare C atoms and chains become graphite, so any other fragments can jam the face, and delay that by over 100 K."}, {"member": "MoI4", "note": "MoI3 leaves as fast as its vapour pressure in the model allows at 400 to 450 °C in rev-vdW-DF2; 425 to 525 °C in r²SCAN+rVV10; 425 to 450 °C in optB88-vdW. That rate is an upper bound, and the pressure can be several powers of ten off, so any etching, onset or end of growth there is unsure. In rev-vdW-DF2 MoI4's dose is over 10,000 times its vapour pressure at 50 to 75 °C, so it would probably just condense there. The model doesn't let it, so any growth there may be false.", "rev-vdW-DF2": 523.0, "optB88-vdW": 548.0, "RPBE": 448.0}, {"member": "MoO2(acac)2", "note": "None up to 923 K in rev-vdW-DF2, r²SCAN+rVV10, optB88-vdW and RPBE. The precursor's carbon has no sink in the model's main runs, so any that stays shuts the face, and limits the growth by assumption. A lack of deposition by the precursor alone, or a window's upper end, is therefore no sign that it's stable. In the other limit, if its carbon can also become graphite with no barrier, which may be too easy, the precursor alone first goes on depositing at 625 °C in rev-vdW-DF2. Only bare C atoms and chains become graphite, so any other fragments can jam the face, and delay that by over 100 K."}, {"member": "MoO2Br2", "note": "None up to 923 K in rev-vdW-DF2, r²SCAN+rVV10, optB88-vdW and RPBE. Near or below the simulated amounts of O*, DFT's layers rebuild the face or react, so their saturation is unsure, and a real face may go on reacting."}, {"member": "MoO2Cl2", "note": "None up to 923 K in rev-vdW-DF2, r²SCAN+rVV10, optB88-vdW and RPBE. Near or below the simulated amounts of O*, DFT's layers rebuild the face or react, so their saturation is unsure, and a real face may go on reacting."}, {"member": "MoO2F2", "note": "None up to 923 K in rev-vdW-DF2, r²SCAN+rVV10, optB88-vdW and RPBE. Near or below the simulated amounts of O*, DFT's layers rebuild the face or react, so their saturation is unsure, and a real face may go on reacting."}, {"member": "MoO2I2", "note": "None up to 923 K in rev-vdW-DF2, r²SCAN+rVV10, optB88-vdW and RPBE. In rev-vdW-DF2 MoO2I2's dose is over 10,000 times its vapour pressure at 50 to 75 °C, so it would probably just condense there. The model doesn't let it, so any growth there may be false. Near or below the simulated amounts of O*, DFT's layers rebuild the face or react, so their saturation is unsure, and a real face may go on reacting."}, {"member": "MoOCl3", "note": "None up to 923 K in r²SCAN+rVV10 and RPBE. MoCl3 or MoCl4 or MoOCl2 leaves as fast as its vapour pressure in the model allows at 50 to 150 and 350 to 375 °C in optB88-vdW. That rate is an upper bound, and the pressure can be several powers of ten off, so any etching, onset or end of growth there is unsure. Growth counts as self-limited at 550 to 650 °C in rev-vdW-DF2, though it's unlimited at a lower temperature. Only thresholds tell the two apart, so it may still rise in step with the dose. Up to 400 °C the film is etched as MoCl4 in only some functionals (350 to 400 °C in RPBE), so that may be their error. Up to 400 °C the film is etched as MoO2Cl2 in only some functionals (325 °C in RPBE), so that may be their error. Near or below the simulated amounts of O*, DFT's layers rebuild the face or react, so their saturation is unsure, and a real face may go on reacting.", "rev-vdW-DF2": 648.0, "optB88-vdW": 823.0}, {"member": "MoOCl4", "note": "None up to 923 K in rev-vdW-DF2, r²SCAN+rVV10, optB88-vdW and RPBE. Near or below the simulated amounts of O*, DFT's layers rebuild the face or react, so their saturation is unsure, and a real face may go on reacting."}, {"member": "MoOF4", "note": "None up to 923 K in rev-vdW-DF2, r²SCAN+rVV10, optB88-vdW and RPBE. Up to 400 °C the film is etched as MoF4 in only some functionals (400 °C in RPBE), so that may be their error. Near or below the simulated amounts of O*, DFT's layers rebuild the face or react, so their saturation is unsure, and a real face may go on reacting."}]}, {"quantity": "the lowest temperature at which the precursor by itself goes on depositing its metal, or a carbide, nitride, oxide or phosphide of it, in K", "methods_and_checks": ["Our own mean-field simulations of thermal ALD on one face of the film, every 25 °C from 50 to 650 °C, with rate constants from plane-wave DFT: rev-vdW-DF2's structures and vibrations, and each functional's single points. Doses are 10 Pa of the precursor for 2 s and 100 Pa of each co-reactant for 10 s. optB88-vdW is close kin to rev-vdW-DF2, and RPBE has no dispersion, which can give a molecule a false barrier to landing. The model has only the film's own surface and buries free carbon only where a quantity says so, so it can miss the decomposition that ends a real window. It assumes that by-products never return, so that an uphill cycle can run, that a dose of Si or B limits itself, and that just one layer of a compound film can react in a cycle, and mixes freely. It also assumes that H and a co-reactant's own species don't crowd the precursor's, though in DFT's layers they do. Many windows rest on that, so a note gives rev-vdW-DF2's value with shared crowding where it differs. Each cycle has its own list of steps, whose choice can change a carbon-bearing precursor's growth hundreds of times, and decide whether there is any. A full layer can jam, since a step's products need their whole size in it, which can give a false lack of growth. Growth can be very sensitive to those sizes: making one residue 7% smaller cut one cycle's a hundredfold, and giving fragments that differ only in H their own sizes, in place of one, moved some onsets by over 200 K, in several functionals alike. Growth counts as the film's where it's near its composition, the precursor doesn't go on depositing with its residues, and no one foreign solid stays favoured, with over one atom a nm² of its foreign elements on the face, through all the doses (in unlimited growth, the precursor's) of the last cycle, or of most of the last ones where they swing. One usually is after some dose, so a real film may be impure. Growth doesn't count as self-limited where a longer dose of the precursor, or of a co-reactant with Al or Zn, was found to raise the deposit steeply, to several layers. All four functionals put every checked deposition from a halide, a carbonyl or RuO4 too far uphill, by about half of its enthalpy's mean size, so a lack of growth, or etching, may be false even where they agree. This model missed our pass mark against published processes (70% of each outcome right, and temperatures within 50 K, better than guessing their median and 75% in order). So did an earlier version, whose cases guided its changes. It ran at its own doses, on flat faces, and is fitted to no case, but wasn't built blind to any. Growth counted, self-limited or not, at any temperature that the paper tried, unless one foreign solid stayed favoured. The figures are rev-vdW-DF2's. Its new cases are too few for a pass. Of 6 processes that grew the metal, it grew it in 3, but all of those are just old cases with one more dose. In 6 that grew an oxide or a nitride, it grew no metal, but nothing else either. For 7 precursors, its temperatures of decomposition were a mean 219 K from the published ones (42% of the absolute temperature; +162 K with its sign), or 120 K (23%; +40 K) if their carbon can become graphite, against 85 K for guessing their median. Many of the published ones are only upper bounds, and one is disputed. On the old cases, which are no test of the changes, it grew the metal in 19 of the 24 that did (RPBE in 4, and rev-vdW-DF2 in 2 if every adsorbate crowds every other), and wrongly in 3 of the 11 that didn't. It was off by 78 K (16%; +58 K) in 18 lowest reported temperatures of growth, against 47 K for guessing, and by 267 K (50%; +255 K) in 8 of decomposition, or 126 K (24%; +37 K) with graphite, against 86 K. Temperatures outside 50 to 650 °C count as those ends, and without graphite 9 of the 15 precursors didn't decompose below 650 °C. Most of the processes that grew the metal burn the ligands of Ru, Rh or Ir, and none confirms the model's growth from a chloride, or of a silicide or an aluminide. The model also missed our pass mark on published processes for Co, Cu, Ni, Pt, W and four nitrides, with no silicide or aluminide among them. They were listed beforehand, but the model was then changed after runs on closely related cycles, and a few weren't calculated. In rev-vdW-DF2 it grew the metal in 13 of 15 that did (7 if every adsorbate crowds every other, and 4 in RPBE), though two of those were only a Cu precursor's own decomposition. The count stayed at 13 until more of nitrogen's steps were added, which made it 14, but that came after these results had been seen, so the gain is no test. It grew the metal in just 2 of 12 more that had been set aside as poorer tests. It grew a conducting nitride in 2 of 10 that did, and only from 450 °C. Of 28 that gave an oxide, another nitride or nothing, it wrongly grew the conductor in 11 (4 with that crowding), and nothing in 14. With O₂ or O₃ as the only co-reactant, all 12 processes of Co, Cu, Ni and W really gave oxides, but it gave the metal in 7. It was off by a mean 122 K (23% of the absolute temperature; +89 K with its sign) in 11 lowest reported temperatures of growth, most of all on the nitrides, against 79 K for guessing their median. In 11 temperatures of decomposition, many only bounds and none on Cu or Ni, it was off by 264 K (51%; +264 K), or 135 K (26%; +84 K) with graphite, against 66 K. Those figures count as 650 °C the 2 that didn't grow below that, and the 7 that didn't decompose (1 with graphite)."], "members": [{"member": "Mo((CH3)3CN)2(N(CH3)2)2", "note": "No temperature can be given in rev-vdW-DF2, r²SCAN+rVV10, optB88-vdW and RPBE. The precursor's carbon has no sink in the model's main runs, so any that stays shuts the face, and limits the growth by assumption. A lack of deposition by the precursor alone, or a window's upper end, is therefore no sign that it's stable. In the other limit, if its carbon can also become graphite with no barrier, which may be too easy, the precursor alone first goes on depositing at 550 °C in rev-vdW-DF2. Only bare C atoms and chains become graphite, so any other fragments can jam the face, and delay that by over 100 K."}, {"member": "Mo((CH3)3CN)2Cl2", "note": "No temperature can be given in rev-vdW-DF2, r²SCAN+rVV10, optB88-vdW and RPBE. The precursor's carbon has no sink in the model's main runs, so any that stays shuts the face, and limits the growth by assumption. A lack of deposition by the precursor alone, or a window's upper end, is therefore no sign that it's stable. In the other limit, if its carbon can also become graphite with no barrier, which may be too easy, the precursor alone first goes on depositing at 625 °C in rev-vdW-DF2. Only bare C atoms and chains become graphite, so any other fragments can jam the face, and delay that by over 100 K."}, {"member": "Mo(C6H6)(CO)3", "note": "The precursor's carbon has no sink in the model's main runs, so any that stays shuts the face, and limits the growth by assumption. A lack of deposition by the precursor alone, or a window's upper end, is therefore no sign that it's stable. In the other limit, if its carbon can also become graphite with no barrier, which may be too easy, the precursor alone first goes on depositing at 225 °C in rev-vdW-DF2. Only bare C atoms and chains become graphite, so any other fragments can jam the face, and delay that by over 100 K.", "rev-vdW-DF2": 648.0, "optB88-vdW": 523.0, "RPBE": 398.0}, {"member": "Mo(C6H6)2", "note": "Perhaps lower in RPBE. The precursor's carbon has no sink in the model's main runs, so any that stays shuts the face, and limits the growth by assumption. A lack of deposition by the precursor alone, or a window's upper end, is therefore no sign that it's stable. In the other limit, if its carbon can also become graphite with no barrier, which may be too easy, the precursor alone first goes on depositing at 150 °C in rev-vdW-DF2. Only bare C atoms and chains become graphite, so any other fragments can jam the face, and delay that by over 100 K."}, {"member": "Mo(CH2CHCH2)4", "note": "No temperature can be given in rev-vdW-DF2, r²SCAN+rVV10, optB88-vdW and RPBE. As the precursor lands, a ligand already lets go of much of its hold on the metal, so its binding includes that, and its first barriers aren't those of the whole molecule. Whether a search finds such a form is partly chance, and can make similar precursors' binding differ by over 2 eV. The precursor's carbon has no sink in the model's main runs, so any that stays shuts the face, and limits the growth by assumption. A lack of deposition by the precursor alone, or a window's upper end, is therefore no sign that it's stable. In the other limit, if its carbon can also become graphite with no barrier, which may be too easy, the precursor alone first goes on depositing at 225 °C in rev-vdW-DF2. Only bare C atoms and chains become graphite, so any other fragments can jam the face, and delay that by over 100 K. In r²SCAN+rVV10 the equations couldn't be integrated at some temperatures up to 400 °C, which count as giving no growth."}, {"member": "Mo(CH2CHCH2)Cp(CO)2", "note": "No temperature can be given in rev-vdW-DF2, r²SCAN+rVV10, optB88-vdW and RPBE. As the precursor lands, a ligand already lets go of much of its hold on the metal, so its binding includes that, and its first barriers aren't those of the whole molecule. Whether a search finds such a form is partly chance, and can make similar precursors' binding differ by over 2 eV. The precursor's carbon has no sink in the model's main runs, so any that stays shuts the face, and limits the growth by assumption. A lack of deposition by the precursor alone, or a window's upper end, is therefore no sign that it's stable. In the other limit, if its carbon can also become graphite with no barrier, which may be too easy, the precursor alone first goes on depositing at 525 °C in rev-vdW-DF2. Only bare C atoms and chains become graphite, so any other fragments can jam the face, and delay that by over 100 K."}, {"member": "Mo(CH2CHCHCH2)3", "note": "No temperature can be given in rev-vdW-DF2, r²SCAN+rVV10, optB88-vdW and RPBE. As the precursor lands, a ligand already lets go of much of its hold on the metal, so its binding includes that, and its first barriers aren't those of the whole molecule. Whether a search finds such a form is partly chance, and can make similar precursors' binding differ by over 2 eV. The precursor's carbon has no sink in the model's main runs, so any that stays shuts the face, and limits the growth by assumption. A lack of deposition by the precursor alone, or a window's upper end, is therefore no sign that it's stable. In the other limit, if its carbon can also become graphite with no barrier, which may be too easy, the precursor alone first goes on depositing at 125 °C in rev-vdW-DF2. Only bare C atoms and chains become graphite, so any other fragments can jam the face, and delay that by over 100 K."}, {"member": "Mo(CO)6", "note": "Perhaps lower in RPBE. The precursor's carbon has no sink in the model's main runs, so any that stays shuts the face, and limits the growth by assumption. A lack of deposition by the precursor alone, or a window's upper end, is therefore no sign that it's stable. In the other limit, if its carbon can also become graphite with no barrier, which may be too easy, the precursor alone first goes on depositing at 125 °C in rev-vdW-DF2. Only bare C atoms and chains become graphite, so any other fragments can jam the face, and delay that by over 100 K.", "rev-vdW-DF2": 398.0, "r²SCAN+rVV10": 423.0, "optB88-vdW": 398.0}, {"member": "Mo(N(CH3)2)4", "note": "No temperature can be given in rev-vdW-DF2, r²SCAN+rVV10, optB88-vdW and RPBE. The precursor's carbon has no sink in the model's main runs, so any that stays shuts the face, and limits the growth by assumption. A lack of deposition by the precursor alone, or a window's upper end, is therefore no sign that it's stable. In the other limit, if its carbon can also become graphite with no barrier, which may be too easy, the precursor alone first goes on depositing at 525 °C in rev-vdW-DF2. Only bare C atoms and chains become graphite, so any other fragments can jam the face, and delay that by over 100 K."}, {"member": "Mo(PF3)6", "note": "None up to 923 K in rev-vdW-DF2, r²SCAN+rVV10, optB88-vdW and RPBE."}, {"member": "Mo(PhEt)2", "note": "No temperature can be given in r²SCAN+rVV10 and RPBE. With shared crowding, 873 K. The precursor's carbon has no sink in the model's main runs, so any that stays shuts the face, and limits the growth by assumption. A lack of deposition by the precursor alone, or a window's upper end, is therefore no sign that it's stable. In the other limit, if its carbon can also become graphite with no barrier, which may be too easy, the precursor alone first goes on depositing at 200 °C in rev-vdW-DF2. Only bare C atoms and chains become graphite, so any other fragments can jam the face, and delay that by over 100 K.", "rev-vdW-DF2": 923.0, "optB88-vdW": 898.0}, {"member": "Mo(PhMe)2", "note": "No temperature can be given in rev-vdW-DF2, r²SCAN+rVV10, optB88-vdW and RPBE. The precursor's carbon has no sink in the model's main runs, so any that stays shuts the face, and limits the growth by assumption. A lack of deposition by the precursor alone, or a window's upper end, is therefore no sign that it's stable. In the other limit, if its carbon can also become graphite with no barrier, which may be too easy, the precursor alone first goes on depositing at 100 °C in rev-vdW-DF2. Only bare C atoms and chains become graphite, so any other fragments can jam the face, and delay that by over 100 K."}, {"member": "Mo(acac)3", "note": "No temperature can be given in rev-vdW-DF2, r²SCAN+rVV10, optB88-vdW and RPBE. As the precursor lands, a ligand already lets go of much of its hold on the metal, so its binding includes that, and its first barriers aren't those of the whole molecule. Whether a search finds such a form is partly chance, and can make similar precursors' binding differ by over 2 eV. The precursor's carbon has no sink in the model's main runs, so any that stays shuts the face, and limits the growth by assumption. A lack of deposition by the precursor alone, or a window's upper end, is therefore no sign that it's stable. In the other limit, if its carbon can also become graphite with no barrier, which may be too easy, the precursor alone first goes on depositing at 625 °C in rev-vdW-DF2. Only bare C atoms and chains become graphite, so any other fragments can jam the face, and delay that by over 100 K."}, {"member": "MoBr4", "note": "None up to 923 K in RPBE.", "rev-vdW-DF2": 723.0, "r²SCAN+rVV10": 823.0, "optB88-vdW": 748.0}, {"member": "MoCl4", "note": "None up to 923 K in rev-vdW-DF2, r²SCAN+rVV10, optB88-vdW and RPBE."}, {"member": "MoCl5", "note": "None up to 923 K in rev-vdW-DF2, r²SCAN+rVV10, optB88-vdW and RPBE. MoCl4 leaves as fast as its vapour pressure in the model allows at 50 °C in optB88-vdW. That rate is an upper bound, and the pressure can be several powers of ten off, so any etching, onset or end of growth there is unsure."}, {"member": "MoCp(CO)2(NO)", "note": "No temperature can be given in rev-vdW-DF2, r²SCAN+rVV10, optB88-vdW and RPBE. The precursor's carbon has no sink in the model's main runs, so any that stays shuts the face, and limits the growth by assumption. A lack of deposition by the precursor alone, or a window's upper end, is therefore no sign that it's stable. In the other limit, if its carbon can also become graphite with no barrier, which may be too easy, the precursor alone first goes on depositing at 575 °C in rev-vdW-DF2. Only bare C atoms and chains become graphite, so any other fragments can jam the face, and delay that by over 100 K."}, {"member": "MoCp2Cl2", "note": "No temperature can be given in rev-vdW-DF2, r²SCAN+rVV10, optB88-vdW and RPBE. As the precursor lands, a ligand already lets go of much of its hold on the metal, so its binding includes that, and its first barriers aren't those of the whole molecule. Whether a search finds such a form is partly chance, and can make similar precursors' binding differ by over 2 eV. The precursor's carbon has no sink in the model's main runs, so any that stays shuts the face, and limits the growth by assumption. A lack of deposition by the precursor alone, or a window's upper end, is therefore no sign that it's stable. In the other limit, if its carbon can also become graphite with no barrier, which may be too easy, the precursor alone first goes on depositing at 400 °C in rev-vdW-DF2. Only bare C atoms and chains become graphite, so any other fragments can jam the face, and delay that by over 100 K."}, {"member": "MoF5", "note": "None up to 923 K in rev-vdW-DF2 and RPBE. MoF4 leaves as fast as its vapour pressure in the model allows at 100 °C in rev-vdW-DF2; 175 to 225 °C in r²SCAN+rVV10; 150 to 175 °C in optB88-vdW. That rate is an upper bound, and the pressure can be several powers of ten off, so any etching, onset or end of growth there is unsure.", "r²SCAN+rVV10": 448.0, "optB88-vdW": 423.0}, {"member": "MoF6", "note": "None up to 923 K in rev-vdW-DF2, r²SCAN+rVV10, optB88-vdW and RPBE."}, {"member": "MoH2(EtCp)2", "note": "No temperature can be given in rev-vdW-DF2, r²SCAN+rVV10 and optB88-vdW. As the precursor lands, a ligand already lets go of much of its hold on the metal, so its binding includes that, and its first barriers aren't those of the whole molecule. Whether a search finds such a form is partly chance, and can make similar precursors' binding differ by over 2 eV. The precursor's carbon has no sink in the model's main runs, so any that stays shuts the face, and limits the growth by assumption. A lack of deposition by the precursor alone, or a window's upper end, is therefore no sign that it's stable. In the other limit, if its carbon can also become graphite with no barrier, which may be too easy, the precursor alone first goes on depositing at 200 °C in rev-vdW-DF2. Only bare C atoms and chains become graphite, so any other fragments can jam the face, and delay that by over 100 K.", "RPBE": 398.0}, {"member": "MoH2Cp2", "note": "No temperature can be given in rev-vdW-DF2, r²SCAN+rVV10, optB88-vdW and RPBE. As the precursor lands, a ligand already lets go of much of its hold on the metal, so its binding includes that, and its first barriers aren't those of the whole molecule. Whether a search finds such a form is partly chance, and can make similar precursors' binding differ by over 2 eV. The precursor's carbon has no sink in the model's main runs, so any that stays shuts the face, and limits the growth by assumption. A lack of deposition by the precursor alone, or a window's upper end, is therefore no sign that it's stable. In the other limit, if its carbon can also become graphite with no barrier, which may be too easy, the precursor alone first goes on depositing at 75 °C in rev-vdW-DF2. Only bare C atoms and chains become graphite, so any other fragments can jam the face, and delay that by over 100 K."}, {"member": "MoHCp(CO)3", "note": "No temperature can be given in rev-vdW-DF2, r²SCAN+rVV10 and optB88-vdW. The precursor's carbon has no sink in the model's main runs, so any that stays shuts the face, and limits the growth by assumption. A lack of deposition by the precursor alone, or a window's upper end, is therefore no sign that it's stable. In the other limit, if its carbon can also become graphite with no barrier, which may be too easy, the precursor alone first goes on depositing at 250 °C in rev-vdW-DF2. Only bare C atoms and chains become graphite, so any other fragments can jam the face, and delay that by over 100 K.", "RPBE": 523.0}, {"member": "MoI4", "note": "MoI3 leaves as fast as its vapour pressure in the model allows at 400 to 425 °C in rev-vdW-DF2; 425 to 525 °C in r²SCAN+rVV10; 425 to 450 °C in optB88-vdW. That rate is an upper bound, and the pressure can be several powers of ten off, so any etching, onset or end of growth there is unsure. In rev-vdW-DF2 MoI4's dose is over 10,000 times its vapour pressure at 50 to 75 °C, so it would probably just condense there. The model doesn't let it, so any growth there may be false.", "rev-vdW-DF2": 523.0, "optB88-vdW": 548.0, "RPBE": 448.0}, {"member": "MoO2(acac)2", "note": "No temperature can be given in rev-vdW-DF2, r²SCAN+rVV10, optB88-vdW and RPBE. The precursor's carbon has no sink in the model's main runs, so any that stays shuts the face, and limits the growth by assumption. A lack of deposition by the precursor alone, or a window's upper end, is therefore no sign that it's stable. In the other limit, if its carbon can also become graphite with no barrier, which may be too easy, the precursor alone first goes on depositing at 625 °C in rev-vdW-DF2. Only bare C atoms and chains become graphite, so any other fragments can jam the face, and delay that by over 100 K."}, {"member": "MoO2Br2", "note": "None up to 923 K in rev-vdW-DF2, r²SCAN+rVV10, optB88-vdW and RPBE. Near or below the simulated amounts of O*, DFT's layers rebuild the face or react, so their saturation is unsure, and a real face may go on reacting."}, {"member": "MoO2Cl2", "note": "None up to 923 K in rev-vdW-DF2, r²SCAN+rVV10, optB88-vdW and RPBE. Near or below the simulated amounts of O*, DFT's layers rebuild the face or react, so their saturation is unsure, and a real face may go on reacting."}, {"member": "MoO2F2", "note": "None up to 923 K in rev-vdW-DF2, r²SCAN+rVV10, optB88-vdW and RPBE. Near or below the simulated amounts of O*, DFT's layers rebuild the face or react, so their saturation is unsure, and a real face may go on reacting."}, {"member": "MoO2I2", "note": "None up to 923 K in rev-vdW-DF2, r²SCAN+rVV10, optB88-vdW and RPBE. In rev-vdW-DF2 MoO2I2's dose is over 10,000 times its vapour pressure at 50 to 75 °C, so it would probably just condense there. The model doesn't let it, so any growth there may be false. Near or below the simulated amounts of O*, DFT's layers rebuild the face or react, so their saturation is unsure, and a real face may go on reacting."}, {"member": "MoOCl3", "note": "None up to 923 K in r²SCAN+rVV10, optB88-vdW and RPBE. MoCl3 or MoCl4 or MoOCl2 leaves as fast as its vapour pressure in the model allows at 50 to 150 and 350 to 375 °C in optB88-vdW. That rate is an upper bound, and the pressure can be several powers of ten off, so any etching, onset or end of growth there is unsure. Near or below the simulated amounts of O*, DFT's layers rebuild the face or react, so their saturation is unsure, and a real face may go on reacting.", "rev-vdW-DF2": 648.0}, {"member": "MoOCl4", "note": "None up to 923 K in rev-vdW-DF2, r²SCAN+rVV10, optB88-vdW and RPBE. Near or below the simulated amounts of O*, DFT's layers rebuild the face or react, so their saturation is unsure, and a real face may go on reacting."}, {"member": "MoOF4", "note": "None up to 923 K in rev-vdW-DF2, r²SCAN+rVV10, optB88-vdW and RPBE. Near or below the simulated amounts of O*, DFT's layers rebuild the face or react, so their saturation is unsure, and a real face may go on reacting."}]}, {"quantity": "the lowest temperature at which one dose of the precursor by itself leaves a C atom a nm² in broken ligands, in K", "methods_and_checks": ["Our own mean-field simulations of thermal ALD on one face of the film, every 25 °C from 50 to 650 °C, with rate constants from plane-wave DFT: rev-vdW-DF2's structures and vibrations, and each functional's single points. Doses are 10 Pa of the precursor for 2 s and 100 Pa of each co-reactant for 10 s. optB88-vdW is close kin to rev-vdW-DF2, and RPBE has no dispersion, which can give a molecule a false barrier to landing. The model has only the film's own surface and buries free carbon only where a quantity says so, so it can miss the decomposition that ends a real window. It assumes that by-products never return, so that an uphill cycle can run, that a dose of Si or B limits itself, and that just one layer of a compound film can react in a cycle, and mixes freely. It also assumes that H and a co-reactant's own species don't crowd the precursor's, though in DFT's layers they do. Many windows rest on that, so a note gives rev-vdW-DF2's value with shared crowding where it differs. Each cycle has its own list of steps, whose choice can change a carbon-bearing precursor's growth hundreds of times, and decide whether there is any. A full layer can jam, since a step's products need their whole size in it, which can give a false lack of growth. Growth can be very sensitive to those sizes: making one residue 7% smaller cut one cycle's a hundredfold, and giving fragments that differ only in H their own sizes, in place of one, moved some onsets by over 200 K, in several functionals alike. Growth counts as the film's where it's near its composition, the precursor doesn't go on depositing with its residues, and no one foreign solid stays favoured, with over one atom a nm² of its foreign elements on the face, through all the doses (in unlimited growth, the precursor's) of the last cycle, or of most of the last ones where they swing. One usually is after some dose, so a real film may be impure. Growth doesn't count as self-limited where a longer dose of the precursor, or of a co-reactant with Al or Zn, was found to raise the deposit steeply, to several layers. All four functionals put every checked deposition from a halide, a carbonyl or RuO4 too far uphill, by about half of its enthalpy's mean size, so a lack of growth, or etching, may be false even where they agree. This model missed our pass mark against published processes (70% of each outcome right, and temperatures within 50 K, better than guessing their median and 75% in order). So did an earlier version, whose cases guided its changes. It ran at its own doses, on flat faces, and is fitted to no case, but wasn't built blind to any. Growth counted, self-limited or not, at any temperature that the paper tried, unless one foreign solid stayed favoured. The figures are rev-vdW-DF2's. Its new cases are too few for a pass. Of 6 processes that grew the metal, it grew it in 3, but all of those are just old cases with one more dose. In 6 that grew an oxide or a nitride, it grew no metal, but nothing else either. For 7 precursors, its temperatures of decomposition were a mean 219 K from the published ones (42% of the absolute temperature; +162 K with its sign), or 120 K (23%; +40 K) if their carbon can become graphite, against 85 K for guessing their median. Many of the published ones are only upper bounds, and one is disputed. On the old cases, which are no test of the changes, it grew the metal in 19 of the 24 that did (RPBE in 4, and rev-vdW-DF2 in 2 if every adsorbate crowds every other), and wrongly in 3 of the 11 that didn't. It was off by 78 K (16%; +58 K) in 18 lowest reported temperatures of growth, against 47 K for guessing, and by 267 K (50%; +255 K) in 8 of decomposition, or 126 K (24%; +37 K) with graphite, against 86 K. Temperatures outside 50 to 650 °C count as those ends, and without graphite 9 of the 15 precursors didn't decompose below 650 °C. Most of the processes that grew the metal burn the ligands of Ru, Rh or Ir, and none confirms the model's growth from a chloride, or of a silicide or an aluminide. The model also missed our pass mark on published processes for Co, Cu, Ni, Pt, W and four nitrides, with no silicide or aluminide among them. They were listed beforehand, but the model was then changed after runs on closely related cycles, and a few weren't calculated. In rev-vdW-DF2 it grew the metal in 13 of 15 that did (7 if every adsorbate crowds every other, and 4 in RPBE), though two of those were only a Cu precursor's own decomposition. The count stayed at 13 until more of nitrogen's steps were added, which made it 14, but that came after these results had been seen, so the gain is no test. It grew the metal in just 2 of 12 more that had been set aside as poorer tests. It grew a conducting nitride in 2 of 10 that did, and only from 450 °C. Of 28 that gave an oxide, another nitride or nothing, it wrongly grew the conductor in 11 (4 with that crowding), and nothing in 14. With O₂ or O₃ as the only co-reactant, all 12 processes of Co, Cu, Ni and W really gave oxides, but it gave the metal in 7. It was off by a mean 122 K (23% of the absolute temperature; +89 K with its sign) in 11 lowest reported temperatures of growth, most of all on the nitrides, against 79 K for guessing their median. In 11 temperatures of decomposition, many only bounds and none on Cu or Ni, it was off by 264 K (51%; +264 K), or 135 K (26%; +84 K) with graphite, against 66 K. Those figures count as 650 °C the 2 that didn't grow below that, and the 7 that didn't decompose (1 with graphite)."], "members": [{"member": "Mo((CH3)3CN)2(N(CH3)2)2", "note": "None up to 923 K in RPBE. Perhaps lower in rev-vdW-DF2, r²SCAN+rVV10 and optB88-vdW. The precursor's carbon has no sink in the model's main runs, so any that stays shuts the face, and limits the growth by assumption. A lack of deposition by the precursor alone, or a window's upper end, is therefore no sign that it's stable. In the other limit, if its carbon can also become graphite with no barrier, which may be too easy, the precursor alone first goes on depositing at 550 °C in rev-vdW-DF2. Only bare C atoms and chains become graphite, so any other fragments can jam the face, and delay that by over 100 K."}, {"member": "Mo((CH3)3CN)2Cl2", "note": "Perhaps lower in rev-vdW-DF2, r²SCAN+rVV10, optB88-vdW and RPBE. The precursor's carbon has no sink in the model's main runs, so any that stays shuts the face, and limits the growth by assumption. A lack of deposition by the precursor alone, or a window's upper end, is therefore no sign that it's stable. In the other limit, if its carbon can also become graphite with no barrier, which may be too easy, the precursor alone first goes on depositing at 625 °C in rev-vdW-DF2. Only bare C atoms and chains become graphite, so any other fragments can jam the face, and delay that by over 100 K."}, {"member": "Mo(C6H6)(CO)3", "note": "The precursor's carbon has no sink in the model's main runs, so any that stays shuts the face, and limits the growth by assumption. A lack of deposition by the precursor alone, or a window's upper end, is therefore no sign that it's stable. In the other limit, if its carbon can also become graphite with no barrier, which may be too easy, the precursor alone first goes on depositing at 225 °C in rev-vdW-DF2. Only bare C atoms and chains become graphite, so any other fragments can jam the face, and delay that by over 100 K.", "rev-vdW-DF2": 473.0, "r²SCAN+rVV10": 498.0, "optB88-vdW": 473.0}, {"member": "Mo(C6H6)2", "note": "Perhaps lower in rev-vdW-DF2, r²SCAN+rVV10, optB88-vdW and RPBE. The precursor's carbon has no sink in the model's main runs, so any that stays shuts the face, and limits the growth by assumption. A lack of deposition by the precursor alone, or a window's upper end, is therefore no sign that it's stable. In the other limit, if its carbon can also become graphite with no barrier, which may be too easy, the precursor alone first goes on depositing at 150 °C in rev-vdW-DF2. Only bare C atoms and chains become graphite, so any other fragments can jam the face, and delay that by over 100 K."}, {"member": "Mo(CH2CHCH2)4", "note": "Perhaps lower in rev-vdW-DF2, r²SCAN+rVV10, optB88-vdW and RPBE. As the precursor lands, a ligand already lets go of much of its hold on the metal, so its binding includes that, and its first barriers aren't those of the whole molecule. Whether a search finds such a form is partly chance, and can make similar precursors' binding differ by over 2 eV. The precursor's carbon has no sink in the model's main runs, so any that stays shuts the face, and limits the growth by assumption. A lack of deposition by the precursor alone, or a window's upper end, is therefore no sign that it's stable. In the other limit, if its carbon can also become graphite with no barrier, which may be too easy, the precursor alone first goes on depositing at 225 °C in rev-vdW-DF2. Only bare C atoms and chains become graphite, so any other fragments can jam the face, and delay that by over 100 K. In r²SCAN+rVV10 the equations couldn't be integrated at some temperatures up to 400 °C, which count as giving no growth."}, {"member": "Mo(CH2CHCH2)Cp(CO)2", "note": "Perhaps lower in rev-vdW-DF2, r²SCAN+rVV10, optB88-vdW and RPBE. As the precursor lands, a ligand already lets go of much of its hold on the metal, so its binding includes that, and its first barriers aren't those of the whole molecule. Whether a search finds such a form is partly chance, and can make similar precursors' binding differ by over 2 eV. The precursor's carbon has no sink in the model's main runs, so any that stays shuts the face, and limits the growth by assumption. A lack of deposition by the precursor alone, or a window's upper end, is therefore no sign that it's stable. In the other limit, if its carbon can also become graphite with no barrier, which may be too easy, the precursor alone first goes on depositing at 525 °C in rev-vdW-DF2. Only bare C atoms and chains become graphite, so any other fragments can jam the face, and delay that by over 100 K."}, {"member": "Mo(CH2CHCHCH2)3", "note": "Perhaps lower in rev-vdW-DF2, r²SCAN+rVV10, optB88-vdW and RPBE. As the precursor lands, a ligand already lets go of much of its hold on the metal, so its binding includes that, and its first barriers aren't those of the whole molecule. Whether a search finds such a form is partly chance, and can make similar precursors' binding differ by over 2 eV. The precursor's carbon has no sink in the model's main runs, so any that stays shuts the face, and limits the growth by assumption. A lack of deposition by the precursor alone, or a window's upper end, is therefore no sign that it's stable. In the other limit, if its carbon can also become graphite with no barrier, which may be too easy, the precursor alone first goes on depositing at 125 °C in rev-vdW-DF2. Only bare C atoms and chains become graphite, so any other fragments can jam the face, and delay that by over 100 K."}, {"member": "Mo(CO)6", "note": "The precursor's carbon has no sink in the model's main runs, so any that stays shuts the face, and limits the growth by assumption. A lack of deposition by the precursor alone, or a window's upper end, is therefore no sign that it's stable. In the other limit, if its carbon can also become graphite with no barrier, which may be too easy, the precursor alone first goes on depositing at 125 °C in rev-vdW-DF2. Only bare C atoms and chains become graphite, so any other fragments can jam the face, and delay that by over 100 K.", "rev-vdW-DF2": 473.0, "r²SCAN+rVV10": 523.0, "optB88-vdW": 448.0, "RPBE": 398.0}, {"member": "Mo(N(CH3)2)4", "note": "Perhaps lower in rev-vdW-DF2, r²SCAN+rVV10, optB88-vdW and RPBE. The precursor's carbon has no sink in the model's main runs, so any that stays shuts the face, and limits the growth by assumption. A lack of deposition by the precursor alone, or a window's upper end, is therefore no sign that it's stable. In the other limit, if its carbon can also become graphite with no barrier, which may be too easy, the precursor alone first goes on depositing at 525 °C in rev-vdW-DF2. Only bare C atoms and chains become graphite, so any other fragments can jam the face, and delay that by over 100 K."}, {"member": "Mo(PhEt)2", "note": "None up to 923 K in RPBE. Perhaps lower in rev-vdW-DF2, r²SCAN+rVV10 and optB88-vdW. The precursor's carbon has no sink in the model's main runs, so any that stays shuts the face, and limits the growth by assumption. A lack of deposition by the precursor alone, or a window's upper end, is therefore no sign that it's stable. In the other limit, if its carbon can also become graphite with no barrier, which may be too easy, the precursor alone first goes on depositing at 200 °C in rev-vdW-DF2. Only bare C atoms and chains become graphite, so any other fragments can jam the face, and delay that by over 100 K."}, {"member": "Mo(PhMe)2", "note": "None up to 923 K in RPBE. Perhaps lower in rev-vdW-DF2, r²SCAN+rVV10 and optB88-vdW. The precursor's carbon has no sink in the model's main runs, so any that stays shuts the face, and limits the growth by assumption. A lack of deposition by the precursor alone, or a window's upper end, is therefore no sign that it's stable. In the other limit, if its carbon can also become graphite with no barrier, which may be too easy, the precursor alone first goes on depositing at 100 °C in rev-vdW-DF2. Only bare C atoms and chains become graphite, so any other fragments can jam the face, and delay that by over 100 K."}, {"member": "Mo(acac)3", "note": "Perhaps lower in RPBE. As the precursor lands, a ligand already lets go of much of its hold on the metal, so its binding includes that, and its first barriers aren't those of the whole molecule. Whether a search finds such a form is partly chance, and can make similar precursors' binding differ by over 2 eV. The precursor's carbon has no sink in the model's main runs, so any that stays shuts the face, and limits the growth by assumption. A lack of deposition by the precursor alone, or a window's upper end, is therefore no sign that it's stable. In the other limit, if its carbon can also become graphite with no barrier, which may be too easy, the precursor alone first goes on depositing at 625 °C in rev-vdW-DF2. Only bare C atoms and chains become graphite, so any other fragments can jam the face, and delay that by over 100 K.", "rev-vdW-DF2": 348.0, "r²SCAN+rVV10": 423.0, "optB88-vdW": 348.0}, {"member": "MoCp(CO)2(NO)", "note": "With shared crowding, 698 K. The precursor's carbon has no sink in the model's main runs, so any that stays shuts the face, and limits the growth by assumption. A lack of deposition by the precursor alone, or a window's upper end, is therefore no sign that it's stable. In the other limit, if its carbon can also become graphite with no barrier, which may be too easy, the precursor alone first goes on depositing at 575 °C in rev-vdW-DF2. Only bare C atoms and chains become graphite, so any other fragments can jam the face, and delay that by over 100 K.", "rev-vdW-DF2": 673.0, "r²SCAN+rVV10": 723.0, "optB88-vdW": 698.0, "RPBE": 648.0}, {"member": "MoCp2Cl2", "note": "Perhaps lower in rev-vdW-DF2, r²SCAN+rVV10, optB88-vdW and RPBE. As the precursor lands, a ligand already lets go of much of its hold on the metal, so its binding includes that, and its first barriers aren't those of the whole molecule. Whether a search finds such a form is partly chance, and can make similar precursors' binding differ by over 2 eV. The precursor's carbon has no sink in the model's main runs, so any that stays shuts the face, and limits the growth by assumption. A lack of deposition by the precursor alone, or a window's upper end, is therefore no sign that it's stable. In the other limit, if its carbon can also become graphite with no barrier, which may be too easy, the precursor alone first goes on depositing at 400 °C in rev-vdW-DF2. Only bare C atoms and chains become graphite, so any other fragments can jam the face, and delay that by over 100 K."}, {"member": "MoH2(EtCp)2", "note": "Perhaps lower in rev-vdW-DF2, r²SCAN+rVV10, optB88-vdW and RPBE. As the precursor lands, a ligand already lets go of much of its hold on the metal, so its binding includes that, and its first barriers aren't those of the whole molecule. Whether a search finds such a form is partly chance, and can make similar precursors' binding differ by over 2 eV. The precursor's carbon has no sink in the model's main runs, so any that stays shuts the face, and limits the growth by assumption. A lack of deposition by the precursor alone, or a window's upper end, is therefore no sign that it's stable. In the other limit, if its carbon can also become graphite with no barrier, which may be too easy, the precursor alone first goes on depositing at 200 °C in rev-vdW-DF2. Only bare C atoms and chains become graphite, so any other fragments can jam the face, and delay that by over 100 K."}, {"member": "MoH2Cp2", "note": "Perhaps lower in rev-vdW-DF2, r²SCAN+rVV10, optB88-vdW and RPBE. As the precursor lands, a ligand already lets go of much of its hold on the metal, so its binding includes that, and its first barriers aren't those of the whole molecule. Whether a search finds such a form is partly chance, and can make similar precursors' binding differ by over 2 eV. The precursor's carbon has no sink in the model's main runs, so any that stays shuts the face, and limits the growth by assumption. A lack of deposition by the precursor alone, or a window's upper end, is therefore no sign that it's stable. In the other limit, if its carbon can also become graphite with no barrier, which may be too easy, the precursor alone first goes on depositing at 75 °C in rev-vdW-DF2. Only bare C atoms and chains become graphite, so any other fragments can jam the face, and delay that by over 100 K."}, {"member": "MoHCp(CO)3", "note": "With shared crowding, 473 K. The precursor's carbon has no sink in the model's main runs, so any that stays shuts the face, and limits the growth by assumption. A lack of deposition by the precursor alone, or a window's upper end, is therefore no sign that it's stable. In the other limit, if its carbon can also become graphite with no barrier, which may be too easy, the precursor alone first goes on depositing at 250 °C in rev-vdW-DF2. Only bare C atoms and chains become graphite, so any other fragments can jam the face, and delay that by over 100 K.", "rev-vdW-DF2": 523.0, "r²SCAN+rVV10": 548.0, "optB88-vdW": 498.0, "RPBE": 448.0}, {"member": "MoO2(acac)2", "note": "Perhaps lower in rev-vdW-DF2, r²SCAN+rVV10, optB88-vdW and RPBE. The precursor's carbon has no sink in the model's main runs, so any that stays shuts the face, and limits the growth by assumption. A lack of deposition by the precursor alone, or a window's upper end, is therefore no sign that it's stable. In the other limit, if its carbon can also become graphite with no barrier, which may be too easy, the precursor alone first goes on depositing at 625 °C in rev-vdW-DF2. Only bare C atoms and chains become graphite, so any other fragments can jam the face, and delay that by over 100 K."}]}, {"quantity": "the lowest temperature at which the precursor by itself goes on depositing if its carbon can also become graphite with no barrier, in K", "methods_and_checks": ["Our own mean-field simulations of thermal ALD on one face of the film, every 25 °C from 50 to 650 °C, with rate constants from plane-wave DFT: rev-vdW-DF2's structures and vibrations, and each functional's single points. Doses are 10 Pa of the precursor for 2 s and 100 Pa of each co-reactant for 10 s. optB88-vdW is close kin to rev-vdW-DF2, and RPBE has no dispersion, which can give a molecule a false barrier to landing. The model has only the film's own surface and buries free carbon only where a quantity says so, so it can miss the decomposition that ends a real window. It assumes that by-products never return, so that an uphill cycle can run, that a dose of Si or B limits itself, and that just one layer of a compound film can react in a cycle, and mixes freely. It also assumes that H and a co-reactant's own species don't crowd the precursor's, though in DFT's layers they do. Many windows rest on that, so a note gives rev-vdW-DF2's value with shared crowding where it differs. Each cycle has its own list of steps, whose choice can change a carbon-bearing precursor's growth hundreds of times, and decide whether there is any. A full layer can jam, since a step's products need their whole size in it, which can give a false lack of growth. Growth can be very sensitive to those sizes: making one residue 7% smaller cut one cycle's a hundredfold, and giving fragments that differ only in H their own sizes, in place of one, moved some onsets by over 200 K, in several functionals alike. Growth counts as the film's where it's near its composition, the precursor doesn't go on depositing with its residues, and no one foreign solid stays favoured, with over one atom a nm² of its foreign elements on the face, through all the doses (in unlimited growth, the precursor's) of the last cycle, or of most of the last ones where they swing. One usually is after some dose, so a real film may be impure. Growth doesn't count as self-limited where a longer dose of the precursor, or of a co-reactant with Al or Zn, was found to raise the deposit steeply, to several layers. All four functionals put every checked deposition from a halide, a carbonyl or RuO4 too far uphill, by about half of its enthalpy's mean size, so a lack of growth, or etching, may be false even where they agree. This model missed our pass mark against published processes (70% of each outcome right, and temperatures within 50 K, better than guessing their median and 75% in order). So did an earlier version, whose cases guided its changes. It ran at its own doses, on flat faces, and is fitted to no case, but wasn't built blind to any. Growth counted, self-limited or not, at any temperature that the paper tried, unless one foreign solid stayed favoured. The figures are rev-vdW-DF2's. Its new cases are too few for a pass. Of 6 processes that grew the metal, it grew it in 3, but all of those are just old cases with one more dose. In 6 that grew an oxide or a nitride, it grew no metal, but nothing else either. For 7 precursors, its temperatures of decomposition were a mean 219 K from the published ones (42% of the absolute temperature; +162 K with its sign), or 120 K (23%; +40 K) if their carbon can become graphite, against 85 K for guessing their median. Many of the published ones are only upper bounds, and one is disputed. On the old cases, which are no test of the changes, it grew the metal in 19 of the 24 that did (RPBE in 4, and rev-vdW-DF2 in 2 if every adsorbate crowds every other), and wrongly in 3 of the 11 that didn't. It was off by 78 K (16%; +58 K) in 18 lowest reported temperatures of growth, against 47 K for guessing, and by 267 K (50%; +255 K) in 8 of decomposition, or 126 K (24%; +37 K) with graphite, against 86 K. Temperatures outside 50 to 650 °C count as those ends, and without graphite 9 of the 15 precursors didn't decompose below 650 °C. Most of the processes that grew the metal burn the ligands of Ru, Rh or Ir, and none confirms the model's growth from a chloride, or of a silicide or an aluminide. The model also missed our pass mark on published processes for Co, Cu, Ni, Pt, W and four nitrides, with no silicide or aluminide among them. They were listed beforehand, but the model was then changed after runs on closely related cycles, and a few weren't calculated. In rev-vdW-DF2 it grew the metal in 13 of 15 that did (7 if every adsorbate crowds every other, and 4 in RPBE), though two of those were only a Cu precursor's own decomposition. The count stayed at 13 until more of nitrogen's steps were added, which made it 14, but that came after these results had been seen, so the gain is no test. It grew the metal in just 2 of 12 more that had been set aside as poorer tests. It grew a conducting nitride in 2 of 10 that did, and only from 450 °C. Of 28 that gave an oxide, another nitride or nothing, it wrongly grew the conductor in 11 (4 with that crowding), and nothing in 14. With O₂ or O₃ as the only co-reactant, all 12 processes of Co, Cu, Ni and W really gave oxides, but it gave the metal in 7. It was off by a mean 122 K (23% of the absolute temperature; +89 K with its sign) in 11 lowest reported temperatures of growth, most of all on the nitrides, against 79 K for guessing their median. In 11 temperatures of decomposition, many only bounds and none on Cu or Ni, it was off by 264 K (51%; +264 K), or 135 K (26%; +84 K) with graphite, against 66 K. Those figures count as 650 °C the 2 that didn't grow below that, and the 7 that didn't decompose (1 with graphite)."], "members": [{"member": "Mo((CH3)3CN)2(N(CH3)2)2", "note": "No temperature can be given in RPBE. The precursor's carbon has no sink in the model's main runs, so any that stays shuts the face, and limits the growth by assumption. A lack of deposition by the precursor alone, or a window's upper end, is therefore no sign that it's stable. In the other limit, if its carbon can also become graphite with no barrier, which may be too easy, the precursor alone first goes on depositing at 550 °C in rev-vdW-DF2. Only bare C atoms and chains become graphite, so any other fragments can jam the face, and delay that by over 100 K.", "rev-vdW-DF2": 823.0, "r²SCAN+rVV10": 873.0, "optB88-vdW": 823.0}, {"member": "Mo((CH3)3CN)2Cl2", "note": "No temperature can be given in RPBE. With shared crowding, none. The precursor's carbon has no sink in the model's main runs, so any that stays shuts the face, and limits the growth by assumption. A lack of deposition by the precursor alone, or a window's upper end, is therefore no sign that it's stable. In the other limit, if its carbon can also become graphite with no barrier, which may be too easy, the precursor alone first goes on depositing at 625 °C in rev-vdW-DF2. Only bare C atoms and chains become graphite, so any other fragments can jam the face, and delay that by over 100 K.", "rev-vdW-DF2": 898.0, "r²SCAN+rVV10": 873.0, "optB88-vdW": 898.0}, {"member": "Mo(C6H6)(CO)3", "note": "The precursor's carbon has no sink in the model's main runs, so any that stays shuts the face, and limits the growth by assumption. A lack of deposition by the precursor alone, or a window's upper end, is therefore no sign that it's stable. In the other limit, if its carbon can also become graphite with no barrier, which may be too easy, the precursor alone first goes on depositing at 225 °C in rev-vdW-DF2. Only bare C atoms and chains become graphite, so any other fragments can jam the face, and delay that by over 100 K.", "rev-vdW-DF2": 498.0, "r²SCAN+rVV10": 523.0, "optB88-vdW": 498.0}, {"member": "Mo(C6H6)2", "note": "Perhaps lower in RPBE. The precursor's carbon has no sink in the model's main runs, so any that stays shuts the face, and limits the growth by assumption. A lack of deposition by the precursor alone, or a window's upper end, is therefore no sign that it's stable. In the other limit, if its carbon can also become graphite with no barrier, which may be too easy, the precursor alone first goes on depositing at 150 °C in rev-vdW-DF2. Only bare C atoms and chains become graphite, so any other fragments can jam the face, and delay that by over 100 K.", "rev-vdW-DF2": 423.0, "r²SCAN+rVV10": 423.0, "optB88-vdW": 423.0}, {"member": "Mo(CH2CHCH2)4", "note": "As the precursor lands, a ligand already lets go of much of its hold on the metal, so its binding includes that, and its first barriers aren't those of the whole molecule. Whether a search finds such a form is partly chance, and can make similar precursors' binding differ by over 2 eV. The precursor's carbon has no sink in the model's main runs, so any that stays shuts the face, and limits the growth by assumption. A lack of deposition by the precursor alone, or a window's upper end, is therefore no sign that it's stable. In the other limit, if its carbon can also become graphite with no barrier, which may be too easy, the precursor alone first goes on depositing at 225 °C in rev-vdW-DF2. Only bare C atoms and chains become graphite, so any other fragments can jam the face, and delay that by over 100 K. In r²SCAN+rVV10 the equations couldn't be integrated at some temperatures up to 400 °C, which count as giving no growth.", "rev-vdW-DF2": 498.0, "r²SCAN+rVV10": 548.0, "optB88-vdW": 448.0, "RPBE": 448.0}, {"member": "Mo(CH2CHCH2)Cp(CO)2", "note": "With shared crowding, 748 K. As the precursor lands, a ligand already lets go of much of its hold on the metal, so its binding includes that, and its first barriers aren't those of the whole molecule. Whether a search finds such a form is partly chance, and can make similar precursors' binding differ by over 2 eV. The precursor's carbon has no sink in the model's main runs, so any that stays shuts the face, and limits the growth by assumption. A lack of deposition by the precursor alone, or a window's upper end, is therefore no sign that it's stable. In the other limit, if its carbon can also become graphite with no barrier, which may be too easy, the precursor alone first goes on depositing at 525 °C in rev-vdW-DF2. Only bare C atoms and chains become graphite, so any other fragments can jam the face, and delay that by over 100 K.", "rev-vdW-DF2": 798.0, "r²SCAN+rVV10": 873.0, "optB88-vdW": 823.0}, {"member": "Mo(CH2CHCHCH2)3", "note": "As the precursor lands, a ligand already lets go of much of its hold on the metal, so its binding includes that, and its first barriers aren't those of the whole molecule. Whether a search finds such a form is partly chance, and can make similar precursors' binding differ by over 2 eV. The precursor's carbon has no sink in the model's main runs, so any that stays shuts the face, and limits the growth by assumption. A lack of deposition by the precursor alone, or a window's upper end, is therefore no sign that it's stable. In the other limit, if its carbon can also become graphite with no barrier, which may be too easy, the precursor alone first goes on depositing at 125 °C in rev-vdW-DF2. Only bare C atoms and chains become graphite, so any other fragments can jam the face, and delay that by over 100 K.", "rev-vdW-DF2": 398.0, "r²SCAN+rVV10": 423.0, "optB88-vdW": 348.0, "RPBE": 348.0}, {"member": "Mo(CO)6", "note": "Perhaps lower in RPBE. The precursor's carbon has no sink in the model's main runs, so any that stays shuts the face, and limits the growth by assumption. A lack of deposition by the precursor alone, or a window's upper end, is therefore no sign that it's stable. In the other limit, if its carbon can also become graphite with no barrier, which may be too easy, the precursor alone first goes on depositing at 125 °C in rev-vdW-DF2. Only bare C atoms and chains become graphite, so any other fragments can jam the face, and delay that by over 100 K.", "rev-vdW-DF2": 398.0, "r²SCAN+rVV10": 423.0, "optB88-vdW": 398.0}, {"member": "Mo(N(CH3)2)4", "note": "No temperature can be given in RPBE. The precursor's carbon has no sink in the model's main runs, so any that stays shuts the face, and limits the growth by assumption. A lack of deposition by the precursor alone, or a window's upper end, is therefore no sign that it's stable. In the other limit, if its carbon can also become graphite with no barrier, which may be too easy, the precursor alone first goes on depositing at 525 °C in rev-vdW-DF2. Only bare C atoms and chains become graphite, so any other fragments can jam the face, and delay that by over 100 K.", "rev-vdW-DF2": 798.0, "r²SCAN+rVV10": 848.0, "optB88-vdW": 798.0}, {"member": "Mo(PhEt)2", "note": "No temperature can be given in RPBE. The precursor's carbon has no sink in the model's main runs, so any that stays shuts the face, and limits the growth by assumption. A lack of deposition by the precursor alone, or a window's upper end, is therefore no sign that it's stable. In the other limit, if its carbon can also become graphite with no barrier, which may be too easy, the precursor alone first goes on depositing at 200 °C in rev-vdW-DF2. Only bare C atoms and chains become graphite, so any other fragments can jam the face, and delay that by over 100 K.", "rev-vdW-DF2": 473.0, "r²SCAN+rVV10": 523.0, "optB88-vdW": 473.0}, {"member": "Mo(PhMe)2", "note": "No temperature can be given in RPBE. The precursor's carbon has no sink in the model's main runs, so any that stays shuts the face, and limits the growth by assumption. A lack of deposition by the precursor alone, or a window's upper end, is therefore no sign that it's stable. In the other limit, if its carbon can also become graphite with no barrier, which may be too easy, the precursor alone first goes on depositing at 100 °C in rev-vdW-DF2. Only bare C atoms and chains become graphite, so any other fragments can jam the face, and delay that by over 100 K."}, {"member": "Mo(acac)3", "note": "No temperature can be given in r²SCAN+rVV10 and RPBE. As the precursor lands, a ligand already lets go of much of its hold on the metal, so its binding includes that, and its first barriers aren't those of the whole molecule. Whether a search finds such a form is partly chance, and can make similar precursors' binding differ by over 2 eV. The precursor's carbon has no sink in the model's main runs, so any that stays shuts the face, and limits the growth by assumption. A lack of deposition by the precursor alone, or a window's upper end, is therefore no sign that it's stable. In the other limit, if its carbon can also become graphite with no barrier, which may be too easy, the precursor alone first goes on depositing at 625 °C in rev-vdW-DF2. Only bare C atoms and chains become graphite, so any other fragments can jam the face, and delay that by over 100 K.", "rev-vdW-DF2": 898.0, "optB88-vdW": 898.0}, {"member": "MoCp(CO)2(NO)", "note": "The precursor's carbon has no sink in the model's main runs, so any that stays shuts the face, and limits the growth by assumption. A lack of deposition by the precursor alone, or a window's upper end, is therefore no sign that it's stable. In the other limit, if its carbon can also become graphite with no barrier, which may be too easy, the precursor alone first goes on depositing at 575 °C in rev-vdW-DF2. Only bare C atoms and chains become graphite, so any other fragments can jam the face, and delay that by over 100 K.", "rev-vdW-DF2": 848.0, "r²SCAN+rVV10": 923.0, "optB88-vdW": 823.0, "RPBE": 873.0}, {"member": "MoCp2Cl2", "note": "As the precursor lands, a ligand already lets go of much of its hold on the metal, so its binding includes that, and its first barriers aren't those of the whole molecule. Whether a search finds such a form is partly chance, and can make similar precursors' binding differ by over 2 eV. The precursor's carbon has no sink in the model's main runs, so any that stays shuts the face, and limits the growth by assumption. A lack of deposition by the precursor alone, or a window's upper end, is therefore no sign that it's stable. In the other limit, if its carbon can also become graphite with no barrier, which may be too easy, the precursor alone first goes on depositing at 400 °C in rev-vdW-DF2. Only bare C atoms and chains become graphite, so any other fragments can jam the face, and delay that by over 100 K.", "rev-vdW-DF2": 673.0, "r²SCAN+rVV10": 548.0, "optB88-vdW": 673.0, "RPBE": 698.0}, {"member": "MoH2(EtCp)2", "note": "As the precursor lands, a ligand already lets go of much of its hold on the metal, so its binding includes that, and its first barriers aren't those of the whole molecule. Whether a search finds such a form is partly chance, and can make similar precursors' binding differ by over 2 eV. The precursor's carbon has no sink in the model's main runs, so any that stays shuts the face, and limits the growth by assumption. A lack of deposition by the precursor alone, or a window's upper end, is therefore no sign that it's stable. In the other limit, if its carbon can also become graphite with no barrier, which may be too easy, the precursor alone first goes on depositing at 200 °C in rev-vdW-DF2. Only bare C atoms and chains become graphite, so any other fragments can jam the face, and delay that by over 100 K.", "rev-vdW-DF2": 473.0, "r²SCAN+rVV10": 498.0, "optB88-vdW": 473.0, "RPBE": 423.0}, {"member": "MoH2Cp2", "note": "With shared crowding, 473 K. As the precursor lands, a ligand already lets go of much of its hold on the metal, so its binding includes that, and its first barriers aren't those of the whole molecule. Whether a search finds such a form is partly chance, and can make similar precursors' binding differ by over 2 eV. The precursor's carbon has no sink in the model's main runs, so any that stays shuts the face, and limits the growth by assumption. A lack of deposition by the precursor alone, or a window's upper end, is therefore no sign that it's stable. In the other limit, if its carbon can also become graphite with no barrier, which may be too easy, the precursor alone first goes on depositing at 75 °C in rev-vdW-DF2. Only bare C atoms and chains become graphite, so any other fragments can jam the face, and delay that by over 100 K.", "rev-vdW-DF2": 348.0, "optB88-vdW": 448.0}, {"member": "MoHCp(CO)3", "note": "With shared crowding, 473 K. The precursor's carbon has no sink in the model's main runs, so any that stays shuts the face, and limits the growth by assumption. A lack of deposition by the precursor alone, or a window's upper end, is therefore no sign that it's stable. In the other limit, if its carbon can also become graphite with no barrier, which may be too easy, the precursor alone first goes on depositing at 250 °C in rev-vdW-DF2. Only bare C atoms and chains become graphite, so any other fragments can jam the face, and delay that by over 100 K.", "rev-vdW-DF2": 523.0, "r²SCAN+rVV10": 548.0, "optB88-vdW": 498.0, "RPBE": 423.0}, {"member": "MoO2(acac)2", "note": "No temperature can be given in r²SCAN+rVV10 and RPBE. The precursor's carbon has no sink in the model's main runs, so any that stays shuts the face, and limits the growth by assumption. A lack of deposition by the precursor alone, or a window's upper end, is therefore no sign that it's stable. In the other limit, if its carbon can also become graphite with no barrier, which may be too easy, the precursor alone first goes on depositing at 625 °C in rev-vdW-DF2. Only bare C atoms and chains become graphite, so any other fragments can jam the face, and delay that by over 100 K.", "rev-vdW-DF2": 898.0, "optB88-vdW": 898.0}]}, {"quantity": "the width of the film's window of self-limited growth up to 400 °C, in K (25 for each temperature in it)", "methods_and_checks": ["Our own mean-field simulations of thermal ALD on one face of the film, every 25 °C from 50 to 650 °C, with rate constants from plane-wave DFT: rev-vdW-DF2's structures and vibrations, and each functional's single points. Doses are 10 Pa of the precursor for 2 s and 100 Pa of each co-reactant for 10 s. optB88-vdW is close kin to rev-vdW-DF2, and RPBE has no dispersion, which can give a molecule a false barrier to landing. The model has only the film's own surface and buries free carbon only where a quantity says so, so it can miss the decomposition that ends a real window. It assumes that by-products never return, so that an uphill cycle can run, that a dose of Si or B limits itself, and that just one layer of a compound film can react in a cycle, and mixes freely. It also assumes that H and a co-reactant's own species don't crowd the precursor's, though in DFT's layers they do. Many windows rest on that, so a note gives rev-vdW-DF2's value with shared crowding where it differs. Each cycle has its own list of steps, whose choice can change a carbon-bearing precursor's growth hundreds of times, and decide whether there is any. A full layer can jam, since a step's products need their whole size in it, which can give a false lack of growth. Growth can be very sensitive to those sizes: making one residue 7% smaller cut one cycle's a hundredfold, and giving fragments that differ only in H their own sizes, in place of one, moved some onsets by over 200 K, in several functionals alike. Growth counts as the film's where it's near its composition, the precursor doesn't go on depositing with its residues, and no one foreign solid stays favoured, with over one atom a nm² of its foreign elements on the face, through all the doses (in unlimited growth, the precursor's) of the last cycle, or of most of the last ones where they swing. One usually is after some dose, so a real film may be impure. Growth doesn't count as self-limited where a longer dose of the precursor, or of a co-reactant with Al or Zn, was found to raise the deposit steeply, to several layers. All four functionals put every checked deposition from a halide, a carbonyl or RuO4 too far uphill, by about half of its enthalpy's mean size, so a lack of growth, or etching, may be false even where they agree. This model missed our pass mark against published processes (70% of each outcome right, and temperatures within 50 K, better than guessing their median and 75% in order). So did an earlier version, whose cases guided its changes. It ran at its own doses, on flat faces, and is fitted to no case, but wasn't built blind to any. Growth counted, self-limited or not, at any temperature that the paper tried, unless one foreign solid stayed favoured. The figures are rev-vdW-DF2's. Its new cases are too few for a pass. Of 6 processes that grew the metal, it grew it in 3, but all of those are just old cases with one more dose. In 6 that grew an oxide or a nitride, it grew no metal, but nothing else either. For 7 precursors, its temperatures of decomposition were a mean 219 K from the published ones (42% of the absolute temperature; +162 K with its sign), or 120 K (23%; +40 K) if their carbon can become graphite, against 85 K for guessing their median. Many of the published ones are only upper bounds, and one is disputed. On the old cases, which are no test of the changes, it grew the metal in 19 of the 24 that did (RPBE in 4, and rev-vdW-DF2 in 2 if every adsorbate crowds every other), and wrongly in 3 of the 11 that didn't. It was off by 78 K (16%; +58 K) in 18 lowest reported temperatures of growth, against 47 K for guessing, and by 267 K (50%; +255 K) in 8 of decomposition, or 126 K (24%; +37 K) with graphite, against 86 K. Temperatures outside 50 to 650 °C count as those ends, and without graphite 9 of the 15 precursors didn't decompose below 650 °C. Most of the processes that grew the metal burn the ligands of Ru, Rh or Ir, and none confirms the model's growth from a chloride, or of a silicide or an aluminide. The model also missed our pass mark on published processes for Co, Cu, Ni, Pt, W and four nitrides, with no silicide or aluminide among them. They were listed beforehand, but the model was then changed after runs on closely related cycles, and a few weren't calculated. In rev-vdW-DF2 it grew the metal in 13 of 15 that did (7 if every adsorbate crowds every other, and 4 in RPBE), though two of those were only a Cu precursor's own decomposition. The count stayed at 13 until more of nitrogen's steps were added, which made it 14, but that came after these results had been seen, so the gain is no test. It grew the metal in just 2 of 12 more that had been set aside as poorer tests. It grew a conducting nitride in 2 of 10 that did, and only from 450 °C. Of 28 that gave an oxide, another nitride or nothing, it wrongly grew the conductor in 11 (4 with that crowding), and nothing in 14. With O₂ or O₃ as the only co-reactant, all 12 processes of Co, Cu, Ni and W really gave oxides, but it gave the metal in 7. It was off by a mean 122 K (23% of the absolute temperature; +89 K with its sign) in 11 lowest reported temperatures of growth, most of all on the nitrides, against 79 K for guessing their median. In 11 temperatures of decomposition, many only bounds and none on Cu or Ni, it was off by 264 K (51%; +264 K), or 135 K (26%; +84 K) with graphite, against 66 K. Those figures count as 650 °C the 2 that didn't grow below that, and the 7 that didn't decompose (1 with graphite)."], "members": [{"member": "Mo((CH3)3CN)2(N(CH3)2)2", "note": "The precursor's carbon has no sink in the model's main runs, so any that stays shuts the face, and limits the growth by assumption. A lack of deposition by the precursor alone, or a window's upper end, is therefore no sign that it's stable. In the other limit, if its carbon can also become graphite with no barrier, which may be too easy, the precursor alone first goes on depositing at 550 °C in rev-vdW-DF2. Only bare C atoms and chains become graphite, so any other fragments can jam the face, and delay that by over 100 K.", "rev-vdW-DF2": 0.0, "r²SCAN+rVV10": 0.0, "optB88-vdW": 0.0, "RPBE": 0.0}, {"member": "Mo((CH3)3CN)2Cl2", "note": "The precursor's carbon has no sink in the model's main runs, so any that stays shuts the face, and limits the growth by assumption. A lack of deposition by the precursor alone, or a window's upper end, is therefore no sign that it's stable. In the other limit, if its carbon can also become graphite with no barrier, which may be too easy, the precursor alone first goes on depositing at 625 °C in rev-vdW-DF2. Only bare C atoms and chains become graphite, so any other fragments can jam the face, and delay that by over 100 K.", "rev-vdW-DF2": 0.0, "r²SCAN+rVV10": 0.0, "optB88-vdW": 0.0, "RPBE": 0.0}, {"member": "Mo(C6H6)(CO)3", "note": "The precursor's carbon has no sink in the model's main runs, so any that stays shuts the face, and limits the growth by assumption. A lack of deposition by the precursor alone, or a window's upper end, is therefore no sign that it's stable. In the other limit, if its carbon can also become graphite with no barrier, which may be too easy, the precursor alone first goes on depositing at 225 °C in rev-vdW-DF2. Only bare C atoms and chains become graphite, so any other fragments can jam the face, and delay that by over 100 K. Growth counts as self-limited at 425 to 450 °C in optB88-vdW; 175 to 325 and 425 °C in RPBE, though it's unlimited at a lower temperature. Only thresholds tell the two apart, so it may still rise in step with the dose.", "rev-vdW-DF2": 0.0, "r²SCAN+rVV10": 0.0, "optB88-vdW": 0.0, "RPBE": 0.0}, {"member": "Mo(C6H6)2", "note": "The precursor's carbon has no sink in the model's main runs, so any that stays shuts the face, and limits the growth by assumption. A lack of deposition by the precursor alone, or a window's upper end, is therefore no sign that it's stable. In the other limit, if its carbon can also become graphite with no barrier, which may be too easy, the precursor alone first goes on depositing at 150 °C in rev-vdW-DF2. Only bare C atoms and chains become graphite, so any other fragments can jam the face, and delay that by over 100 K. Growth counts as self-limited at 100 to 175 °C in r²SCAN+rVV10; 150 to 200 °C in RPBE, though it's unlimited at a lower temperature. Only thresholds tell the two apart, so it may still rise in step with the dose. ", "rev-vdW-DF2": 0.0, "r²SCAN+rVV10": 0.0, "optB88-vdW": 0.0, "RPBE": 0.0}, {"member": "Mo(CH2CHCH2)4", "note": "As the precursor lands, a ligand already lets go of much of its hold on the metal, so its binding includes that, and its first barriers aren't those of the whole molecule. Whether a search finds such a form is partly chance, and can make similar precursors' binding differ by over 2 eV. The precursor's carbon has no sink in the model's main runs, so any that stays shuts the face, and limits the growth by assumption. A lack of deposition by the precursor alone, or a window's upper end, is therefore no sign that it's stable. In the other limit, if its carbon can also become graphite with no barrier, which may be too easy, the precursor alone first goes on depositing at 225 °C in rev-vdW-DF2. Only bare C atoms and chains become graphite, so any other fragments can jam the face, and delay that by over 100 K. In r²SCAN+rVV10 the equations couldn't be integrated at some temperatures up to 400 °C, which count as giving no growth.", "rev-vdW-DF2": 0.0, "r²SCAN+rVV10": 0.0, "optB88-vdW": 0.0, "RPBE": 0.0}, {"member": "Mo(CH2CHCH2)Cp(CO)2", "note": "As the precursor lands, a ligand already lets go of much of its hold on the metal, so its binding includes that, and its first barriers aren't those of the whole molecule. Whether a search finds such a form is partly chance, and can make similar precursors' binding differ by over 2 eV. The precursor's carbon has no sink in the model's main runs, so any that stays shuts the face, and limits the growth by assumption. A lack of deposition by the precursor alone, or a window's upper end, is therefore no sign that it's stable. In the other limit, if its carbon can also become graphite with no barrier, which may be too easy, the precursor alone first goes on depositing at 525 °C in rev-vdW-DF2. Only bare C atoms and chains become graphite, so any other fragments can jam the face, and delay that by over 100 K.", "rev-vdW-DF2": 0.0, "r²SCAN+rVV10": 0.0, "optB88-vdW": 0.0, "RPBE": 0.0}, {"member": "Mo(CH2CHCHCH2)3", "note": "As the precursor lands, a ligand already lets go of much of its hold on the metal, so its binding includes that, and its first barriers aren't those of the whole molecule. Whether a search finds such a form is partly chance, and can make similar precursors' binding differ by over 2 eV. The precursor's carbon has no sink in the model's main runs, so any that stays shuts the face, and limits the growth by assumption. A lack of deposition by the precursor alone, or a window's upper end, is therefore no sign that it's stable. In the other limit, if its carbon can also become graphite with no barrier, which may be too easy, the precursor alone first goes on depositing at 125 °C in rev-vdW-DF2. Only bare C atoms and chains become graphite, so any other fragments can jam the face, and delay that by over 100 K.", "rev-vdW-DF2": 0.0, "r²SCAN+rVV10": 0.0, "optB88-vdW": 0.0, "RPBE": 0.0}, {"member": "Mo(CO)6", "note": "The precursor's carbon has no sink in the model's main runs, so any that stays shuts the face, and limits the growth by assumption. A lack of deposition by the precursor alone, or a window's upper end, is therefore no sign that it's stable. In the other limit, if its carbon can also become graphite with no barrier, which may be too easy, the precursor alone first goes on depositing at 125 °C in rev-vdW-DF2. Only bare C atoms and chains become graphite, so any other fragments can jam the face, and delay that by over 100 K. At 300 °C in rev-vdW-DF2; 350 °C in r²SCAN+rVV10, where no growth is given, Mo starts to deposit within 200 more cycles, though perhaps not as the pure film. A functional was run so long at one temperature at most, so growth may start late at others too.", "rev-vdW-DF2": 0.0, "r²SCAN+rVV10": 0.0, "optB88-vdW": 0.0, "RPBE": 0.0}, {"member": "Mo(N(CH3)2)4", "note": "The precursor's carbon has no sink in the model's main runs, so any that stays shuts the face, and limits the growth by assumption. A lack of deposition by the precursor alone, or a window's upper end, is therefore no sign that it's stable. In the other limit, if its carbon can also become graphite with no barrier, which may be too easy, the precursor alone first goes on depositing at 525 °C in rev-vdW-DF2. Only bare C atoms and chains become graphite, so any other fragments can jam the face, and delay that by over 100 K.", "rev-vdW-DF2": 0.0, "r²SCAN+rVV10": 0.0, "optB88-vdW": 0.0, "RPBE": 0.0}, {"member": "Mo(PF3)6", "rev-vdW-DF2": 0.0, "r²SCAN+rVV10": 0.0, "optB88-vdW": 0.0, "RPBE": 0.0}, {"member": "Mo(PhEt)2", "note": "The precursor's carbon has no sink in the model's main runs, so any that stays shuts the face, and limits the growth by assumption. A lack of deposition by the precursor alone, or a window's upper end, is therefore no sign that it's stable. In the other limit, if its carbon can also become graphite with no barrier, which may be too easy, the precursor alone first goes on depositing at 200 °C in rev-vdW-DF2. Only bare C atoms and chains become graphite, so any other fragments can jam the face, and delay that by over 100 K.", "rev-vdW-DF2": 0.0, "r²SCAN+rVV10": 0.0, "optB88-vdW": 0.0, "RPBE": 0.0}, {"member": "Mo(PhMe)2", "note": "The precursor's carbon has no sink in the model's main runs, so any that stays shuts the face, and limits the growth by assumption. A lack of deposition by the precursor alone, or a window's upper end, is therefore no sign that it's stable. In the other limit, if its carbon can also become graphite with no barrier, which may be too easy, the precursor alone first goes on depositing at 100 °C in rev-vdW-DF2. Only bare C atoms and chains become graphite, so any other fragments can jam the face, and delay that by over 100 K.", "rev-vdW-DF2": 0.0, "r²SCAN+rVV10": 0.0, "optB88-vdW": 0.0, "RPBE": 0.0}, {"member": "Mo(acac)3", "note": "As the precursor lands, a ligand already lets go of much of its hold on the metal, so its binding includes that, and its first barriers aren't those of the whole molecule. Whether a search finds such a form is partly chance, and can make similar precursors' binding differ by over 2 eV. The precursor's carbon has no sink in the model's main runs, so any that stays shuts the face, and limits the growth by assumption. A lack of deposition by the precursor alone, or a window's upper end, is therefore no sign that it's stable. In the other limit, if its carbon can also become graphite with no barrier, which may be too easy, the precursor alone first goes on depositing at 625 °C in rev-vdW-DF2. Only bare C atoms and chains become graphite, so any other fragments can jam the face, and delay that by over 100 K.", "rev-vdW-DF2": 0.0, "r²SCAN+rVV10": 0.0, "optB88-vdW": 0.0, "RPBE": 0.0}, {"member": "MoBr4", "note": "Up to 400 °C the film is etched as MoBr3 in only some functionals (375 to 400 °C in RPBE), so that may be their error. At 375 °C that gas's vapour pressure is about 1e-4 Pa in rev-vdW-DF2, 1e-6 Pa in r²SCAN+rVV10, 1e-5 Pa in optB88-vdW and 1e7 Pa in RPBE.", "rev-vdW-DF2": 0.0, "r²SCAN+rVV10": 0.0, "optB88-vdW": 0.0, "RPBE": 0.0}, {"member": "MoCl4", "note": "Up to 400 °C the film is etched as MoCl3 in only some functionals (375 to 400 °C in RPBE), so that may be their error. At 375 °C that gas's vapour pressure is about 1e-4 Pa in rev-vdW-DF2, 1e-5 Pa in r²SCAN+rVV10, 1e-5 Pa in optB88-vdW and 1e8 Pa in RPBE.", "rev-vdW-DF2": 0.0, "r²SCAN+rVV10": 0.0, "optB88-vdW": 0.0, "RPBE": 0.0}, {"member": "MoCl5", "note": "MoCl4 leaves as fast as its vapour pressure in the model allows at 50 °C in optB88-vdW. That rate is an upper bound, and the pressure can be several powers of ten off, so any etching, onset or end of growth there is unsure. Up to 400 °C the film is etched as MoCl4 in only some functionals (400 °C in RPBE), so that may be their error.", "rev-vdW-DF2": 0.0, "r²SCAN+rVV10": 0.0, "optB88-vdW": 0.0, "RPBE": 0.0}, {"member": "MoCp(CO)2(NO)", "note": "The precursor's carbon has no sink in the model's main runs, so any that stays shuts the face, and limits the growth by assumption. A lack of deposition by the precursor alone, or a window's upper end, is therefore no sign that it's stable. In the other limit, if its carbon can also become graphite with no barrier, which may be too easy, the precursor alone first goes on depositing at 575 °C in rev-vdW-DF2. Only bare C atoms and chains become graphite, so any other fragments can jam the face, and delay that by over 100 K.", "rev-vdW-DF2": 0.0, "r²SCAN+rVV10": 0.0, "optB88-vdW": 0.0, "RPBE": 0.0}, {"member": "MoCp2Cl2", "note": "As the precursor lands, a ligand already lets go of much of its hold on the metal, so its binding includes that, and its first barriers aren't those of the whole molecule. Whether a search finds such a form is partly chance, and can make similar precursors' binding differ by over 2 eV. The precursor's carbon has no sink in the model's main runs, so any that stays shuts the face, and limits the growth by assumption. A lack of deposition by the precursor alone, or a window's upper end, is therefore no sign that it's stable. In the other limit, if its carbon can also become graphite with no barrier, which may be too easy, the precursor alone first goes on depositing at 400 °C in rev-vdW-DF2. Only bare C atoms and chains become graphite, so any other fragments can jam the face, and delay that by over 100 K.", "rev-vdW-DF2": 0.0, "r²SCAN+rVV10": 0.0, "optB88-vdW": 0.0, "RPBE": 0.0}, {"member": "MoF5", "note": "MoF4 leaves as fast as its vapour pressure in the model allows at 100 °C in rev-vdW-DF2; 175 to 225 °C in r²SCAN+rVV10; 150 to 175 °C in optB88-vdW. That rate is an upper bound, and the pressure can be several powers of ten off, so any etching, onset or end of growth there is unsure. Up to 400 °C the film is etched as MoF4 in only some functionals (400 °C in RPBE), so that may be their error.", "rev-vdW-DF2": 0.0, "r²SCAN+rVV10": 0.0, "optB88-vdW": 0.0, "RPBE": 0.0}, {"member": "MoF6", "rev-vdW-DF2": 0.0, "r²SCAN+rVV10": 0.0, "optB88-vdW": 0.0, "RPBE": 0.0}, {"member": "MoH2(EtCp)2", "note": "As the precursor lands, a ligand already lets go of much of its hold on the metal, so its binding includes that, and its first barriers aren't those of the whole molecule. Whether a search finds such a form is partly chance, and can make similar precursors' binding differ by over 2 eV. The precursor's carbon has no sink in the model's main runs, so any that stays shuts the face, and limits the growth by assumption. A lack of deposition by the precursor alone, or a window's upper end, is therefore no sign that it's stable. In the other limit, if its carbon can also become graphite with no barrier, which may be too easy, the precursor alone first goes on depositing at 200 °C in rev-vdW-DF2. Only bare C atoms and chains become graphite, so any other fragments can jam the face, and delay that by over 100 K.", "rev-vdW-DF2": 0.0, "r²SCAN+rVV10": 0.0, "optB88-vdW": 0.0, "RPBE": 0.0}, {"member": "MoH2Cp2", "note": "As the precursor lands, a ligand already lets go of much of its hold on the metal, so its binding includes that, and its first barriers aren't those of the whole molecule. Whether a search finds such a form is partly chance, and can make similar precursors' binding differ by over 2 eV. The precursor's carbon has no sink in the model's main runs, so any that stays shuts the face, and limits the growth by assumption. A lack of deposition by the precursor alone, or a window's upper end, is therefore no sign that it's stable. In the other limit, if its carbon can also become graphite with no barrier, which may be too easy, the precursor alone first goes on depositing at 75 °C in rev-vdW-DF2. Only bare C atoms and chains become graphite, so any other fragments can jam the face, and delay that by over 100 K.", "rev-vdW-DF2": 0.0, "r²SCAN+rVV10": 0.0, "optB88-vdW": 0.0, "RPBE": 0.0}, {"member": "MoHCp(CO)3", "note": "The precursor's carbon has no sink in the model's main runs, so any that stays shuts the face, and limits the growth by assumption. A lack of deposition by the precursor alone, or a window's upper end, is therefore no sign that it's stable. In the other limit, if its carbon can also become graphite with no barrier, which may be too easy, the precursor alone first goes on depositing at 250 °C in rev-vdW-DF2. Only bare C atoms and chains become graphite, so any other fragments can jam the face, and delay that by over 100 K.", "rev-vdW-DF2": 0.0, "r²SCAN+rVV10": 0.0, "optB88-vdW": 0.0, "RPBE": 0.0}, {"member": "MoI4", "note": "MoI3 leaves as fast as its vapour pressure in the model allows at 400 to 450 °C in rev-vdW-DF2; 425 to 525 °C in r²SCAN+rVV10; 425 to 450 °C in optB88-vdW. That rate is an upper bound, and the pressure can be several powers of ten off, so any etching, onset or end of growth there is unsure. In rev-vdW-DF2 MoI4's dose is over 10,000 times its vapour pressure at 50 to 75 °C, so it would probably just condense there. The model doesn't let it, so any growth there may be false.", "rev-vdW-DF2": 0.0, "r²SCAN+rVV10": 0.0, "optB88-vdW": 0.0, "RPBE": 0.0}, {"member": "MoO2(acac)2", "note": "The precursor's carbon has no sink in the model's main runs, so any that stays shuts the face, and limits the growth by assumption. A lack of deposition by the precursor alone, or a window's upper end, is therefore no sign that it's stable. In the other limit, if its carbon can also become graphite with no barrier, which may be too easy, the precursor alone first goes on depositing at 625 °C in rev-vdW-DF2. Only bare C atoms and chains become graphite, so any other fragments can jam the face, and delay that by over 100 K.", "rev-vdW-DF2": 0.0, "r²SCAN+rVV10": 0.0, "optB88-vdW": 0.0, "RPBE": 0.0}, {"member": "MoO2Br2", "note": "Near or below the simulated amounts of O*, DFT's layers rebuild the face or react, so their saturation is unsure, and a real face may go on reacting.", "rev-vdW-DF2": 0.0, "r²SCAN+rVV10": 0.0, "optB88-vdW": 0.0, "RPBE": 0.0}, {"member": "MoO2Cl2", "note": "Near or below the simulated amounts of O*, DFT's layers rebuild the face or react, so their saturation is unsure, and a real face may go on reacting.", "rev-vdW-DF2": 0.0, "r²SCAN+rVV10": 0.0, "optB88-vdW": 0.0, "RPBE": 0.0}, {"member": "MoO2F2", "note": "Near or below the simulated amounts of O*, DFT's layers rebuild the face or react, so their saturation is unsure, and a real face may go on reacting.", "rev-vdW-DF2": 0.0, "r²SCAN+rVV10": 0.0, "optB88-vdW": 0.0, "RPBE": 0.0}, {"member": "MoO2I2", "note": "In rev-vdW-DF2 MoO2I2's dose is over 10,000 times its vapour pressure at 50 to 75 °C, so it would probably just condense there. The model doesn't let it, so any growth there may be false. Near or below the simulated amounts of O*, DFT's layers rebuild the face or react, so their saturation is unsure, and a real face may go on reacting.", "rev-vdW-DF2": 0.0, "r²SCAN+rVV10": 0.0, "optB88-vdW": 0.0, "RPBE": 0.0}, {"member": "MoOCl3", "note": "MoCl3 or MoCl4 or MoOCl2 leaves as fast as its vapour pressure in the model allows at 50 to 150 and 350 to 375 °C in optB88-vdW. That rate is an upper bound, and the pressure can be several powers of ten off, so any etching, onset or end of growth there is unsure. Growth counts as self-limited at 550 to 650 °C in rev-vdW-DF2, though it's unlimited at a lower temperature. Only thresholds tell the two apart, so it may still rise in step with the dose. Up to 400 °C the film is etched as MoCl4 in only some functionals (350 to 400 °C in RPBE), so that may be their error. Up to 400 °C the film is etched as MoO2Cl2 in only some functionals (325 °C in RPBE), so that may be their error. Near or below the simulated amounts of O*, DFT's layers rebuild the face or react, so their saturation is unsure, and a real face may go on reacting.", "rev-vdW-DF2": 0.0, "r²SCAN+rVV10": 0.0, "optB88-vdW": 0.0, "RPBE": 0.0}, {"member": "MoOCl4", "note": "Near or below the simulated amounts of O*, DFT's layers rebuild the face or react, so their saturation is unsure, and a real face may go on reacting.", "rev-vdW-DF2": 0.0, "r²SCAN+rVV10": 0.0, "optB88-vdW": 0.0, "RPBE": 0.0}, {"member": "MoOF4", "note": "Up to 400 °C the film is etched as MoF4 in only some functionals (400 °C in RPBE), so that may be their error. Near or below the simulated amounts of O*, DFT's layers rebuild the face or react, so their saturation is unsure, and a real face may go on reacting.", "rev-vdW-DF2": 0.0, "r²SCAN+rVV10": 0.0, "optB88-vdW": 0.0, "RPBE": 0.0}], "agreement": {"margin": 25.0, "all methods but RPBE": {"on_each_member's_sign": {"agree": 0, "disagree": 0, "too_close_to_tell": 32}, "on_each_pair's_order": {"agree": 0, "disagree": 0, "too_close_to_tell": 496}}, "all methods": {"on_each_member's_sign": {"agree": 0, "disagree": 0, "too_close_to_tell": 32}, "on_each_pair's_order": {"agree": 0, "disagree": 0, "too_close_to_tell": 496}}, "r²SCAN+rVV10 against rev-vdW-DF2": {"on_each_member's_sign": {"agree": 0, "disagree": 0, "too_close_to_tell": 32}, "on_each_pair's_order": {"agree": 0, "disagree": 0, "too_close_to_tell": 496}, "mean_difference": 0.0, "mean_absolute_difference_as_percent_of_the_mean_size": null, "mean_absolute_difference_in_changes_between_members_as_percent_of_their_mean_size": null}, "optB88-vdW against rev-vdW-DF2": {"on_each_member's_sign": {"agree": 0, "disagree": 0, "too_close_to_tell": 32}, "on_each_pair's_order": {"agree": 0, "disagree": 0, "too_close_to_tell": 496}, "mean_difference": 0.0, "mean_absolute_difference_as_percent_of_the_mean_size": null, "mean_absolute_difference_in_changes_between_members_as_percent_of_their_mean_size": null}, "RPBE against rev-vdW-DF2": {"on_each_member's_sign": {"agree": 0, "disagree": 0, "too_close_to_tell": 32}, "on_each_pair's_order": {"agree": 0, "disagree": 0, "too_close_to_tell": 496}, "mean_difference": 0.0, "mean_absolute_difference_as_percent_of_the_mean_size": null, "mean_absolute_difference_in_changes_between_members_as_percent_of_their_mean_size": null}}}]}